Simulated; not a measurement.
{"series": "Thermal ALD on Ir(111) with O2", "what_changes": "the metal's precursor", "about": "These values are gathered from the members' own records, and the series may have further members that aren't given here. A pair of members is compared in the methods that have both. The methods disagree on it if two put it in opposite orders, each by more than any stated margin, and it's otherwise too close to tell if one is within that margin. Signs are counted likewise. A percentage is null where the mean size is within the margin. Agreement between methods doesn't show that they're right.", "quantities": [{"quantity": "the lowest temperature at which the film grows, limited or not, in K", "methods_and_checks": ["Our own mean-field simulations of thermal ALD on one face of the film, every 25 °C from 50 to 650 °C, with rate constants from plane-wave DFT: rev-vdW-DF2's structures and vibrations, and each functional's single points. The model has only the film's own surface and buries free carbon only where a quantity says so, so it can miss the decomposition that ends a real window. It assumes that by-products never return, so that an uphill cycle can run, that a dose of Si or B limits itself, and that just one layer of a compound film can react in a cycle, and mixes freely. It also assumes that H and a co-reactant's own species don't crowd the precursor's, though in DFT's layers they do. Many windows rest on that, so a note gives rev-vdW-DF2's value with shared crowding where it differs. Each cycle has its own list of steps, whose choice can change a carbon-bearing precursor's growth hundreds of times, and decide whether there is any. A full layer can jam, since a step's products need their whole size in it, which can give a false lack of growth. Growth counts as the film's where it's near its composition, the precursor doesn't go on depositing with its residues, and no one foreign solid stays favoured, with over one atom a nm² of its foreign elements on the face, through all the doses (in unlimited growth, the precursor's) of the last cycle, or of most of the last ones where they swing. One usually is after some dose, so a real film may be impure. Growth doesn't count as self-limited where a longer dose of the precursor, or of a co-reactant with Al or Zn, was found to raise the deposit steeply, to several layers. All four functionals put every checked deposition from a halide, a carbonyl or RuO4 too far uphill, by about half of its enthalpy's mean size, so a lack of growth, or etching, may be false even where they agree. This model missed our pass mark against published processes (70% of each outcome right, and temperatures within 50 K, better than guessing their median and 75% in order). So did an earlier version, whose cases guided its changes. It ran at its own doses, on flat faces, and is fitted to no case, but wasn't built blind to any. Growth counted, self-limited or not, at any temperature that the paper tried, unless one foreign solid stayed favoured. The figures are rev-vdW-DF2's. Its new cases are too few for a pass. Of 6 processes that grew the metal, it grew it in 3, but all of those are just old cases with one more dose. In 6 that grew an oxide or a nitride, it grew no metal, but nothing else either. For 7 precursors, its temperatures of decomposition were a mean 219 K from the published ones (42% of the absolute temperature; +162 K with its sign), or 120 K (23%; +40 K) if their carbon can become graphite, against 85 K for guessing their median. Many of the published ones are only upper bounds, and one is disputed. On the old cases, which are no test of the changes, it grew the metal in 19 of the 24 that did (RPBE in 4, and rev-vdW-DF2 in 2 if every adsorbate crowds every other), and wrongly in 3 of the 11 that didn't. It was off by 78 K (16%; +58 K) in 18 lowest reported temperatures of growth, against 47 K for guessing, and by 267 K (50%; +255 K) in 8 of decomposition, or 126 K (24%; +37 K) with graphite, against 86 K. Temperatures outside 50 to 650 °C count as those ends, and without graphite 9 of the 15 precursors didn't decompose below 650 °C. Most of the processes that grew the metal burn the ligands of Ru, Rh or Ir, and none confirms the model's growth from a chloride, or of a silicide or an aluminide. The model also missed our pass mark on published processes for Co, Cu, Ni, Pt, W and four nitrides, with no silicide or aluminide among them. They were listed beforehand, but the model was then changed after runs on closely related cycles, and a few weren't calculated. In rev-vdW-DF2 it grew the metal in 13 of 15 that did (7 if every adsorbate crowds every other, and 4 in RPBE), though two of those were only a Cu precursor's own decomposition. The count stayed at 13 until more of nitrogen's steps were added, which made it 14, but that came after these results had been seen, so the gain is no test. It grew the metal in just 2 of 12 more that had been set aside as poorer tests. It grew a conducting nitride in 2 of 10 that did, and only from 450 °C. Of 28 that gave an oxide, another nitride or nothing, it wrongly grew the conductor in 11 (4 with that crowding), and nothing in 14. With O₂ or O₃ as the only co-reactant, all 12 processes of Co, Cu, Ni and W really gave oxides, but it gave the metal in 7. It was off by a mean 122 K (23% of the absolute temperature; +89 K with its sign) in 11 lowest reported temperatures of growth, most of all on the nitrides, against 79 K for guessing their median. In 11 temperatures of decomposition, many only bounds and none on Cu or Ni, it was off by 264 K (51%; +264 K), or 135 K (26%; +84 K) with graphite, against 66 K. Those figures count as 650 °C the 2 that didn't grow below that, and the 7 that didn't decompose (1 with graphite)."], "members": [{"member": "Ir(C2H4)2(acac)", "note": "None up to 923 K in RPBE. With shared crowding, none. The cycles already deposit from 423 K in rev-vdW-DF2 (solid C), 398 K in r²SCAN+rVV10 (solid C) and 448 K in optB88-vdW (solid IrO2), and only the favouring of that solid keeps this from counting. How much of it would form wasn't calculated. At 275 °C rev-vdW-DF2 favours solid C after Ir(C2H4)2(acac), by 0.99 eV an atom; and IrO2 after O2, by 0.44 eV an atom. The model keeps such atoms on top, for another dose to remove, so a real film may be less pure, or that solid. The precursor's carbon has no sink in the model's main runs, so any that stays shuts the face, and limits the growth by assumption. A lack of deposition by the precursor alone, or a window's upper end, is therefore no sign that it's stable. In the other limit, if its carbon can also become graphite with no barrier, which may be too easy, the precursor alone first goes on depositing at 150 °C in rev-vdW-DF2. IrO2 or IrO3 leaves as fast as its vapour pressure in the model allows at 325 to 650 °C in rev-vdW-DF2; 500 to 650 °C in r²SCAN+rVV10; 325 to 650 °C in optB88-vdW. That rate is an upper bound, and the pressure can be several powers of ten off, so any etching, onset or end of growth there is unsure. Up to 400 °C the film is etched as IrO3 in only some functionals (400 °C in rev-vdW-DF2; 50 to 400 °C in RPBE), so that may be their error. At 50 °C that gas's vapour pressure is about 1e-21 Pa in rev-vdW-DF2, 1e-30 Pa in r²SCAN+rVV10, 1e-22 Pa in optB88-vdW and 1e2 Pa in RPBE."}, {"member": "Ir(C2H4)2Cp", "note": "None up to 923 K in RPBE. With shared crowding, none. The cycles already deposit from 498 K in optB88-vdW (solid IrO2), and only the favouring of that solid keeps this from counting. How much of it would form wasn't calculated. At 300 °C rev-vdW-DF2 favours solid C after Ir(C2H4)2Cp, by 0.82 eV an atom; and IrO2 after O2, by 0.41 eV an atom. The model keeps such atoms on top, for another dose to remove, so a real film may be less pure, or that solid. The precursor's carbon has no sink in the model's main runs, so any that stays shuts the face, and limits the growth by assumption. A lack of deposition by the precursor alone, or a window's upper end, is therefore no sign that it's stable. In the other limit, if its carbon can also become graphite with no barrier, which may be too easy, the precursor alone first goes on depositing at 400 °C in rev-vdW-DF2. IrO2 or IrO3 leaves as fast as its vapour pressure in the model allows at 325 to 650 °C in rev-vdW-DF2; 500 to 650 °C in r²SCAN+rVV10; 325 to 650 °C in optB88-vdW. That rate is an upper bound, and the pressure can be several powers of ten off, so any etching, onset or end of growth there is unsure. Up to 400 °C the film is etched as IrO3 in only some functionals (400 °C in rev-vdW-DF2; 50 to 400 °C in RPBE), so that may be their error. At 50 °C that gas's vapour pressure is about 1e-21 Pa in rev-vdW-DF2, 1e-30 Pa in r²SCAN+rVV10, 1e-22 Pa in optB88-vdW and 1e2 Pa in RPBE.", "rev-vdW-DF2": 498.0, "r²SCAN+rVV10": 598.0}, {"member": "Ir(CH2CHCH2)(CO)3", "note": "None up to 923 K in RPBE. How much of it would form wasn't calculated. At 225 °C rev-vdW-DF2 favours solid C after Ir(CH2CHCH2)(CO)3, by 1.17 eV an atom; and IrO2 after O2, by 0.47 eV an atom. The model keeps such atoms on top, for another dose to remove, so a real film may be less pure, or that solid. The precursor's carbon has no sink in the model's main runs, so any that stays shuts the face, and limits the growth by assumption. A lack of deposition by the precursor alone, or a window's upper end, is therefore no sign that it's stable. In the other limit, if its carbon can also become graphite with no barrier, which may be too easy, the precursor alone first goes on depositing at 75 °C in rev-vdW-DF2. IrO2 or IrO3 leaves as fast as its vapour pressure in the model allows at 325 to 650 °C in rev-vdW-DF2; 500 to 650 °C in r²SCAN+rVV10; 325 to 650 °C in optB88-vdW. That rate is an upper bound, and the pressure can be several powers of ten off, so any etching, onset or end of growth there is unsure. Only thresholds tell the two apart, so it may still rise in step with the dose. Up to 400 °C the film is etched as IrO3 in only some functionals (50 to 400 °C in RPBE), so that may be their error. At 50 °C that gas's vapour pressure is about 1e-21 Pa in rev-vdW-DF2, 1e-30 Pa in r²SCAN+rVV10, 1e-22 Pa in optB88-vdW and 1e2 Pa in RPBE."}, {"member": "Ir(CH2CHCH2)3", "note": "None up to 923 K in RPBE. With shared crowding, 623 K. The cycles already deposit from 348 K in rev-vdW-DF2 (solid C), 398 K in r²SCAN+rVV10 (solid C) and 348 K in optB88-vdW (solid IrO2), and only the favouring of that solid keeps this from counting. How much of it would form wasn't calculated. At 275 °C rev-vdW-DF2 favours solid C after Ir(CH2CHCH2)3, by 1.06 eV an atom; and IrO2 after O2, by 0.44 eV an atom. The model keeps such atoms on top, for another dose to remove, so a real film may be less pure, or that solid. As the precursor lands, a ligand already lets go of much of its hold on the metal, so its binding includes that, and its first barriers aren't those of the whole molecule. Whether a search finds such a form is partly chance, and can make similar precursors' binding differ by over 2 eV. The precursor's carbon has no sink in the model's main runs, so any that stays shuts the face, and limits the growth by assumption. A lack of deposition by the precursor alone, or a window's upper end, is therefore no sign that it's stable. IrO2 or IrO3 leaves as fast as its vapour pressure in the model allows at 325 to 650 °C in rev-vdW-DF2; 500 to 650 °C in r²SCAN+rVV10; 325 to 650 °C in optB88-vdW. That rate is an upper bound, and the pressure can be several powers of ten off, so any etching, onset or end of growth there is unsure. Up to 400 °C the film is etched as IrO3 in only some functionals (400 °C in rev-vdW-DF2; 50 to 400 °C in RPBE), so that may be their error. At 50 °C that gas's vapour pressure is about 1e-21 Pa in rev-vdW-DF2, 1e-30 Pa in r²SCAN+rVV10, 1e-22 Pa in optB88-vdW and 1e2 Pa in RPBE.", "rev-vdW-DF2": 448.0, "r²SCAN+rVV10": 498.0}, {"member": "Ir(CH2CHCHCH2)Cp", "note": "None up to 923 K in RPBE. With shared crowding, none. At 350 °C rev-vdW-DF2 favours solid C after Ir(CH2CHCHCH2)Cp, by 1.20 eV an atom; and IrO2 after O2, by 0.38 eV an atom. The model keeps such atoms on top, for another dose to remove, so a real film may be less pure, or that solid. The precursor's carbon has no sink in the model's main runs, so any that stays shuts the face, and limits the growth by assumption. A lack of deposition by the precursor alone, or a window's upper end, is therefore no sign that it's stable. In the other limit, if its carbon can also become graphite with no barrier, which may be too easy, the precursor alone first goes on depositing at 475 °C in rev-vdW-DF2. IrO2 or IrO3 leaves as fast as its vapour pressure in the model allows at 325 to 650 °C in rev-vdW-DF2; 500 to 650 °C in r²SCAN+rVV10; 325 to 650 °C in optB88-vdW. That rate is an upper bound, and the pressure can be several powers of ten off, so any etching, onset or end of growth there is unsure. Up to 400 °C the film is etched as IrO3 in only some functionals (400 °C in rev-vdW-DF2; 50 to 400 °C in RPBE), so that may be their error. At 50 °C that gas's vapour pressure is about 1e-21 Pa in rev-vdW-DF2, 1e-30 Pa in r²SCAN+rVV10, 1e-22 Pa in optB88-vdW and 1e2 Pa in RPBE.", "rev-vdW-DF2": 573.0, "r²SCAN+rVV10": 598.0, "optB88-vdW": 573.0}, {"member": "Ir(EtCp)(CO)2", "note": "None up to 923 K in optB88-vdW and RPBE. With shared crowding, none. How much of it would form wasn't calculated. At 375 °C rev-vdW-DF2 favours solid C after Ir(EtCp)(CO)2, by 1.01 eV an atom; and IrO2 after O2, by 0.36 eV an atom. The model keeps such atoms on top, for another dose to remove, so a real film may be less pure, or that solid. At 600 °C in r²SCAN+rVV10 the deposit rises in step with the precursor's dose, though the precursor alone deposits almost nothing. That run has only the shared steps, and may crowd the precursor's own O, N or Si differently, so either result may be false. As the precursor lands, a ligand already lets go of much of its hold on the metal, so its binding includes that, and its first barriers aren't those of the whole molecule. Whether a search finds such a form is partly chance, and can make similar precursors' binding differ by over 2 eV. The precursor's carbon has no sink in the model's main runs, so any that stays shuts the face, and limits the growth by assumption. A lack of deposition by the precursor alone, or a window's upper end, is therefore no sign that it's stable. In the other limit, if its carbon can also become graphite with no barrier, which may be too easy, the precursor alone first goes on depositing at 225 °C in rev-vdW-DF2. IrO2 or IrO3 leaves as fast as its vapour pressure in the model allows at 325 to 650 °C in rev-vdW-DF2; 500 to 650 °C in r²SCAN+rVV10; 350 to 650 °C in optB88-vdW. That rate is an upper bound, and the pressure can be several powers of ten off, so any etching, onset or end of growth there is unsure. Up to 400 °C the film is etched as IrO3 in only some functionals (50 to 400 °C in RPBE), so that may be their error. At 50 °C that gas's vapour pressure is about 1e-21 Pa in rev-vdW-DF2, 1e-30 Pa in r²SCAN+rVV10, 1e-22 Pa in optB88-vdW and 1e2 Pa in RPBE.", "rev-vdW-DF2": 598.0, "r²SCAN+rVV10": 598.0}, {"member": "Ir(EtCp)(chd)", "note": "None up to 923 K in RPBE. With shared crowding, none. The cycles already deposit from 548 K in optB88-vdW (solid IrO2), and only the favouring of that solid keeps this from counting. How much of it would form wasn't calculated. At 325 °C rev-vdW-DF2 favours solid C after Ir(EtCp)(chd), by 0.67 eV an atom; and IrO2 after O2, by 0.40 eV an atom. The model keeps such atoms on top, for another dose to remove, so a real film may be less pure, or that solid. The precursor's carbon has no sink in the model's main runs, so any that stays shuts the face, and limits the growth by assumption. A lack of deposition by the precursor alone, or a window's upper end, is therefore no sign that it's stable. In the other limit, if its carbon can also become graphite with no barrier, which may be too easy, the precursor alone first goes on depositing at 350 °C in rev-vdW-DF2. IrO2 or IrO3 leaves as fast as its vapour pressure in the model allows at 325 to 650 °C in rev-vdW-DF2; 500 to 650 °C in r²SCAN+rVV10; 325 to 650 °C in optB88-vdW. That rate is an upper bound, and the pressure can be several powers of ten off, so any etching, onset or end of growth there is unsure. Up to 400 °C the film is etched as IrO3 in only some functionals (375 to 400 °C in rev-vdW-DF2; 50 to 400 °C in RPBE), so that may be their error. At 50 °C that gas's vapour pressure is about 1e-21 Pa in rev-vdW-DF2, 1e-30 Pa in r²SCAN+rVV10, 1e-22 Pa in optB88-vdW and 1e2 Pa in RPBE.", "rev-vdW-DF2": 548.0, "r²SCAN+rVV10": 573.0, "optB88-vdW": 573.0}, {"member": "Ir(EtCp)(cod)", "note": "None up to 923 K in RPBE. With shared crowding, none. At 325 °C rev-vdW-DF2 favours solid C after Ir(EtCp)(cod), by 0.72 eV an atom; and IrO2 after O2, by 0.40 eV an atom. The model keeps such atoms on top, for another dose to remove, so a real film may be less pure, or that solid. The precursor's carbon has no sink in the model's main runs, so any that stays shuts the face, and limits the growth by assumption. A lack of deposition by the precursor alone, or a window's upper end, is therefore no sign that it's stable. In the other limit, if its carbon can also become graphite with no barrier, which may be too easy, the precursor alone first goes on depositing at 350 °C in rev-vdW-DF2. IrO2 or IrO3 leaves as fast as its vapour pressure in the model allows at 325 to 650 °C in rev-vdW-DF2; 500 to 650 °C in r²SCAN+rVV10; 350 to 650 °C in optB88-vdW. That rate is an upper bound, and the pressure can be several powers of ten off, so any etching, onset or end of growth there is unsure. Up to 400 °C the film is etched as IrO3 in only some functionals (375 to 400 °C in rev-vdW-DF2; 400 °C in optB88-vdW; 50 to 400 °C in RPBE), so that may be their error. At 50 °C that gas's vapour pressure is about 1e-21 Pa in rev-vdW-DF2, 1e-30 Pa in r²SCAN+rVV10, 1e-22 Pa in optB88-vdW and 1e2 Pa in RPBE.", "rev-vdW-DF2": 573.0, "r²SCAN+rVV10": 623.0, "optB88-vdW": 573.0}, {"member": "Ir(Me-amd)(CO)2", "note": "None up to 923 K in RPBE. With shared crowding, none. How much of it would form wasn't calculated. At 275 °C rev-vdW-DF2 favours solid C after Ir(Me-amd)(CO)2, by 0.90 eV an atom; and IrO2 after O2, by 0.44 eV an atom. The model keeps such atoms on top, for another dose to remove, so a real film may be less pure, or that solid. The precursor's carbon has no sink in the model's main runs, so any that stays shuts the face, and limits the growth by assumption. A lack of deposition by the precursor alone, or a window's upper end, is therefore no sign that it's stable. In the other limit, if its carbon can also become graphite with no barrier, which may be too easy, the precursor alone first goes on depositing at 175 °C in rev-vdW-DF2. IrO2 or IrO3 leaves as fast as its vapour pressure in the model allows at 325 to 650 °C in rev-vdW-DF2; 500 to 650 °C in r²SCAN+rVV10; 325 to 650 °C in optB88-vdW. That rate is an upper bound, and the pressure can be several powers of ten off, so any etching, onset or end of growth there is unsure. Up to 400 °C the film is etched as IrO3 in only some functionals (50 to 400 °C in RPBE), so that may be their error. At 50 °C that gas's vapour pressure is about 1e-21 Pa in rev-vdW-DF2, 1e-30 Pa in r²SCAN+rVV10, 1e-22 Pa in optB88-vdW and 1e2 Pa in RPBE.", "rev-vdW-DF2": 498.0, "optB88-vdW": 548.0}, {"member": "Ir(MeCp)(chd)", "note": "None up to 923 K in RPBE. With shared crowding, none. The cycles already deposit from 423 K in rev-vdW-DF2 (solid C), 373 K in r²SCAN+rVV10 (solid C) and 373 K in optB88-vdW (solid C), and only the favouring of that solid keeps this from counting. How much of it would form wasn't calculated. At 300 °C rev-vdW-DF2 favours solid C after Ir(MeCp)(chd), by 0.67 eV an atom; and IrO2 after O2, by 0.42 eV an atom. The model keeps such atoms on top, for another dose to remove, so a real film may be less pure, or that solid. The precursor's carbon has no sink in the model's main runs, so any that stays shuts the face, and limits the growth by assumption. A lack of deposition by the precursor alone, or a window's upper end, is therefore no sign that it's stable. In the other limit, if its carbon can also become graphite with no barrier, which may be too easy, the precursor alone first goes on depositing at 425 °C in rev-vdW-DF2. IrO2 or IrO3 leaves as fast as its vapour pressure in the model allows at 325 to 650 °C in rev-vdW-DF2; 500 to 650 °C in r²SCAN+rVV10; 325 to 650 °C in optB88-vdW. That rate is an upper bound, and the pressure can be several powers of ten off, so any etching, onset or end of growth there is unsure. Up to 400 °C the film is etched as IrO3 in only some functionals (400 °C in rev-vdW-DF2; 50 to 400 °C in RPBE), so that may be their error. At 50 °C that gas's vapour pressure is about 1e-21 Pa in rev-vdW-DF2, 1e-30 Pa in r²SCAN+rVV10, 1e-22 Pa in optB88-vdW and 1e2 Pa in RPBE.", "rev-vdW-DF2": 498.0, "optB88-vdW": 498.0}, {"member": "Ir(MeCp)(cod)", "note": "None up to 923 K in RPBE. With shared crowding, none. The cycles already deposit from 573 K in r²SCAN+rVV10 (solid IrO2), and only the favouring of that solid keeps this from counting. How much of it would form wasn't calculated. At 325 °C rev-vdW-DF2 favours solid C after Ir(MeCp)(cod), by 0.91 eV an atom; and IrO2 after O2, by 0.40 eV an atom. The model keeps such atoms on top, for another dose to remove, so a real film may be less pure, or that solid. The precursor's carbon has no sink in the model's main runs, so any that stays shuts the face, and limits the growth by assumption. A lack of deposition by the precursor alone, or a window's upper end, is therefore no sign that it's stable. In the other limit, if its carbon can also become graphite with no barrier, which may be too easy, the precursor alone first goes on depositing at 400 °C in rev-vdW-DF2. IrO2 or IrO3 leaves as fast as its vapour pressure in the model allows at 325 to 650 °C in rev-vdW-DF2; 500 to 650 °C in r²SCAN+rVV10; 325 to 650 °C in optB88-vdW. That rate is an upper bound, and the pressure can be several powers of ten off, so any etching, onset or end of growth there is unsure. Up to 400 °C the film is etched as IrO3 in only some functionals (375 to 400 °C in rev-vdW-DF2; 400 °C in optB88-vdW; 50 to 400 °C in RPBE), so that may be their error. At 50 °C that gas's vapour pressure is about 1e-21 Pa in rev-vdW-DF2, 1e-30 Pa in r²SCAN+rVV10, 1e-22 Pa in optB88-vdW and 1e2 Pa in RPBE.", "rev-vdW-DF2": 573.0, "r²SCAN+rVV10": 598.0, "optB88-vdW": 573.0}, {"member": "Ir(acac)(CO)2", "note": "None up to 923 K in RPBE. With shared crowding, none. How much of it would form wasn't calculated. At 250 °C rev-vdW-DF2 favours solid C after Ir(acac)(CO)2, by 1.01 eV an atom; and IrO2 after O2, by 0.46 eV an atom. The model keeps such atoms on top, for another dose to remove, so a real film may be less pure, or that solid. The precursor's carbon has no sink in the model's main runs, so any that stays shuts the face, and limits the growth by assumption. A lack of deposition by the precursor alone, or a window's upper end, is therefore no sign that it's stable. In the other limit, if its carbon can also become graphite with no barrier, which may be too easy, the precursor alone first goes on depositing at 175 °C in rev-vdW-DF2. IrO2 or IrO3 leaves as fast as its vapour pressure in the model allows at 325 to 650 °C in rev-vdW-DF2; 500 to 650 °C in r²SCAN+rVV10; 325 to 650 °C in optB88-vdW. That rate is an upper bound, and the pressure can be several powers of ten off, so any etching, onset or end of growth there is unsure. Such swings need the model's uniform layer, and may not be real. Up to 400 °C the film is etched as IrO3 in only some functionals (50 to 400 °C in RPBE), so that may be their error. At 50 °C that gas's vapour pressure is about 1e-21 Pa in rev-vdW-DF2, 1e-30 Pa in r²SCAN+rVV10, 1e-22 Pa in optB88-vdW and 1e2 Pa in RPBE."}, {"member": "Ir(acac)3", "note": "None up to 923 K in RPBE. With shared crowding, none. How much of it would form wasn't calculated. At 275 °C rev-vdW-DF2 favours solid C after Ir(acac)3, by 0.81 eV an atom; and IrO2 after O2, by 0.44 eV an atom. The model keeps such atoms on top, for another dose to remove, so a real film may be less pure, or that solid. The precursor's carbon has no sink in the model's main runs, so any that stays shuts the face, and limits the growth by assumption. A lack of deposition by the precursor alone, or a window's upper end, is therefore no sign that it's stable. In the other limit, if its carbon can also become graphite with no barrier, which may be too easy, the precursor alone first goes on depositing at 225 °C in rev-vdW-DF2. IrO2 or IrO3 leaves as fast as its vapour pressure in the model allows at 325 to 650 °C in rev-vdW-DF2; 500 to 650 °C in r²SCAN+rVV10; 325 to 650 °C in optB88-vdW. That rate is an upper bound, and the pressure can be several powers of ten off, so any etching, onset or end of growth there is unsure. Up to 400 °C the film is etched as IrO3 in only some functionals (375 to 400 °C in rev-vdW-DF2; 400 °C in optB88-vdW; 50 to 400 °C in RPBE), so that may be their error. At 50 °C that gas's vapour pressure is about 1e-21 Pa in rev-vdW-DF2, 1e-30 Pa in r²SCAN+rVV10, 1e-22 Pa in optB88-vdW and 1e2 Pa in RPBE."}, {"member": "Ir(cod)Cp", "note": "None up to 923 K in rev-vdW-DF2 and RPBE. The cycles already deposit from 748 K in r²SCAN+rVV10 (solid C), and only the favouring of that solid keeps this from counting. How much of it would form wasn't calculated. The precursor's carbon has no sink in the model's main runs, so any that stays shuts the face, and limits the growth by assumption. A lack of deposition by the precursor alone, or a window's upper end, is therefore no sign that it's stable. In the other limit, if its carbon can also become graphite with no barrier, which may be too easy, the precursor alone first goes on depositing at 450 °C in rev-vdW-DF2. IrO2 or IrO3 leaves as fast as its vapour pressure in the model allows at 325 to 650 °C in rev-vdW-DF2; 500 to 650 °C in r²SCAN+rVV10; 350 to 650 °C in optB88-vdW. That rate is an upper bound, and the pressure can be several powers of ten off, so any etching, onset or end of growth there is unsure. At 400 °C in optB88-vdW the cycles don't settle, but swing, and their mean is given. Such swings need the model's uniform layer, and may not be real. Up to 400 °C the film is etched as IrO3 in only some functionals (350 to 400 °C in rev-vdW-DF2; 375 to 400 °C in optB88-vdW; 50 to 400 °C in RPBE), so that may be their error. At 50 °C that gas's vapour pressure is about 1e-21 Pa in rev-vdW-DF2, 1e-30 Pa in r²SCAN+rVV10, 1e-22 Pa in optB88-vdW and 1e2 Pa in RPBE.", "r²SCAN+rVV10": 773.0, "optB88-vdW": 573.0}, {"member": "Ir(hfac)(CO)2", "note": "None up to 923 K in RPBE. With shared crowding, none. The cycles already deposit from 498 K in optB88-vdW (solid C), and only the favouring of that solid keeps this from counting. How much of it would form wasn't calculated. At 325 °C, in most or all of the last cycles, rev-vdW-DF2 favours solid C after Ir(hfac)(CO)2, by 0.51 eV an atom; and IrO2 after O2, by 0.40 eV an atom. The model keeps such atoms on top, for another dose to remove, so a real film may be less pure, or that solid. The precursor's carbon has no sink in the model's main runs, so any that stays shuts the face, and limits the growth by assumption. A lack of deposition by the precursor alone, or a window's upper end, is therefore no sign that it's stable. In the other limit, if its carbon can also become graphite with no barrier, which may be too easy, the precursor alone still stops up to 650 °C in rev-vdW-DF2. Other residues, or fragments that don't reach bare C, can still shut the face, so that is no sign of stability either. IrO2 or IrO3 leaves as fast as its vapour pressure in the model allows at 325 to 650 °C in rev-vdW-DF2; 500 to 650 °C in r²SCAN+rVV10; 325 to 650 °C in optB88-vdW. That rate is an upper bound, and the pressure can be several powers of ten off, so any etching, onset or end of growth there is unsure. Up to 400 °C the film is etched as IrO3 in only some functionals (400 °C in rev-vdW-DF2; 50 to 400 °C in RPBE), so that may be their error. At 50 °C that gas's vapour pressure is about 1e-21 Pa in rev-vdW-DF2, 1e-30 Pa in r²SCAN+rVV10, 1e-22 Pa in optB88-vdW and 1e2 Pa in RPBE.", "r²SCAN+rVV10": 548.0}, {"member": "IrCl(CO)3", "note": "None up to 923 K in RPBE. At 225 °C rev-vdW-DF2 favours solid IrO2 after O2, by 0.40 eV an atom. The model keeps such atoms on top, for another dose to remove, so a real film may be less pure, or that solid. The precursor's carbon has no sink in the model's main runs, so any that stays shuts the face, and limits the growth by assumption. A lack of deposition by the precursor alone, or a window's upper end, is therefore no sign that it's stable. IrCl3 (which is assumed to be as volatile as IrI3) or IrO2 or IrO3 leaves as fast as its vapour pressure in the model allows at 325 to 650 °C in rev-vdW-DF2; 500 to 650 °C in r²SCAN+rVV10; 325 to 650 °C in optB88-vdW. That rate is an upper bound, and the pressure can be several powers of ten off, so any etching, onset or end of growth there is unsure. Up to 400 °C the film is etched as IrO3 in only some functionals (175 to 400 °C in RPBE), so that may be their error. At 175 °C that gas's vapour pressure is about 1e-12 Pa in rev-vdW-DF2, 1e-19 Pa in r²SCAN+rVV10, 1e-13 Pa in optB88-vdW and 1e4 Pa in RPBE."}, {"member": "IrCl3", "note": "None up to 923 K in RPBE. How much of it would form wasn't calculated. IrO2 or IrO3 leaves as fast as its vapour pressure in the model allows at 325 to 650 °C in rev-vdW-DF2; 500 to 650 °C in r²SCAN+rVV10; 325 to 650 °C in optB88-vdW. That rate is an upper bound, and the pressure can be several powers of ten off, so any etching, onset or end of growth there is unsure. In rev-vdW-DF2, if it is as volatile as IrI3, IrCl3's dose is over 10,000 times its vapour pressure at 50 to 600 °C, so it would probably just condense there. The model doesn't let it, so any growth there may be false.", "rev-vdW-DF2": 673.0, "r²SCAN+rVV10": 798.0, "optB88-vdW": 673.0}, {"member": "IrCp(CO)2", "note": "None up to 923 K in RPBE. With shared crowding, none. At 325 °C rev-vdW-DF2 favours solid C after IrCp(CO)2, by 1.13 eV an atom; and IrO2 after O2, by 0.40 eV an atom. The model keeps such atoms on top, for another dose to remove, so a real film may be less pure, or that solid. As the precursor lands, a ligand already lets go of much of its hold on the metal, so its binding includes that, and its first barriers aren't those of the whole molecule. Whether a search finds such a form is partly chance, and can make similar precursors' binding differ by over 2 eV. The precursor's carbon has no sink in the model's main runs, so any that stays shuts the face, and limits the growth by assumption. A lack of deposition by the precursor alone, or a window's upper end, is therefore no sign that it's stable. In the other limit, if its carbon can also become graphite with no barrier, which may be too easy, the precursor alone first goes on depositing at 450 °C in rev-vdW-DF2. IrO2 or IrO3 leaves as fast as its vapour pressure in the model allows at 325 to 650 °C in rev-vdW-DF2; 500 to 650 °C in r²SCAN+rVV10; 325 to 650 °C in optB88-vdW. That rate is an upper bound, and the pressure can be several powers of ten off, so any etching, onset or end of growth there is unsure. Up to 400 °C the film is etched as IrO3 in only some functionals (400 °C in rev-vdW-DF2; 50 to 400 °C in RPBE), so that may be their error. At 50 °C that gas's vapour pressure is about 1e-21 Pa in rev-vdW-DF2, 1e-30 Pa in r²SCAN+rVV10, 1e-22 Pa in optB88-vdW and 1e2 Pa in RPBE.", "rev-vdW-DF2": 548.0, "r²SCAN+rVV10": 573.0, "optB88-vdW": 548.0}, {"member": "IrH(CO)4", "note": "Perhaps lower in rev-vdW-DF2, r²SCAN+rVV10 and optB88-vdW. At 75 °C rev-vdW-DF2 favours solid IrO2 after O2, by 0.43 eV an atom. The model keeps such atoms on top, for another dose to remove, so a real film may be less pure, or that solid. The precursor's carbon has no sink in the model's main runs, so any that stays shuts the face, and limits the growth by assumption. A lack of deposition by the precursor alone, or a window's upper end, is therefore no sign that it's stable. In the other limit, if its carbon can also become graphite with no barrier, which may be too easy, the precursor alone first goes on depositing at 75 °C in rev-vdW-DF2. IrO2 or IrO3 leaves as fast as its vapour pressure in the model allows at 325 to 650 °C in rev-vdW-DF2; 500 to 650 °C in r²SCAN+rVV10; 325 to 650 °C in optB88-vdW. That rate is an upper bound, and the pressure can be several powers of ten off, so any etching, onset or end of growth there is unsure. Up to 400 °C the film is etched as IrO3 in only some functionals (50 to 175 °C in RPBE), so that may be their error. At 50 °C that gas's vapour pressure is about 1e-21 Pa in rev-vdW-DF2, 1e-30 Pa in r²SCAN+rVV10, 1e-22 Pa in optB88-vdW and 1e2 Pa in RPBE."}, {"member": "IrH(PF3)4", "note": "None up to 923 K in RPBE. Perhaps lower in rev-vdW-DF2, r²SCAN+rVV10 and optB88-vdW. With shared crowding, none. The model keeps such atoms on top, for another dose to remove, so a real film may be less pure, or that solid. IrO2 or IrO3 leaves as fast as its vapour pressure in the model allows at 325 to 650 °C in rev-vdW-DF2; 500 to 650 °C in r²SCAN+rVV10; 325 to 650 °C in optB88-vdW. That rate is an upper bound, and the pressure can be several powers of ten off, so any etching, onset or end of growth there is unsure. Up to 400 °C the film is etched as IrO3 in only some functionals (375 to 400 °C in rev-vdW-DF2; 50 to 400 °C in RPBE), so that may be their error. At 50 °C that gas's vapour pressure is about 1e-21 Pa in rev-vdW-DF2, 1e-30 Pa in r²SCAN+rVV10, 1e-22 Pa in optB88-vdW and 1e2 Pa in RPBE."}]}, {"quantity": "the lowest temperature at which the precursor by itself goes on depositing its metal, or a carbide, nitride, oxide or phosphide of it, in K", "methods_and_checks": ["Our own mean-field simulations of thermal ALD on one face of the film, every 25 °C from 50 to 650 °C, with rate constants from plane-wave DFT: rev-vdW-DF2's structures and vibrations, and each functional's single points. The model has only the film's own surface and buries free carbon only where a quantity says so, so it can miss the decomposition that ends a real window. It assumes that by-products never return, so that an uphill cycle can run, that a dose of Si or B limits itself, and that just one layer of a compound film can react in a cycle, and mixes freely. It also assumes that H and a co-reactant's own species don't crowd the precursor's, though in DFT's layers they do. Many windows rest on that, so a note gives rev-vdW-DF2's value with shared crowding where it differs. Each cycle has its own list of steps, whose choice can change a carbon-bearing precursor's growth hundreds of times, and decide whether there is any. A full layer can jam, since a step's products need their whole size in it, which can give a false lack of growth. Growth counts as the film's where it's near its composition, the precursor doesn't go on depositing with its residues, and no one foreign solid stays favoured, with over one atom a nm² of its foreign elements on the face, through all the doses (in unlimited growth, the precursor's) of the last cycle, or of most of the last ones where they swing. One usually is after some dose, so a real film may be impure. Growth doesn't count as self-limited where a longer dose of the precursor, or of a co-reactant with Al or Zn, was found to raise the deposit steeply, to several layers. All four functionals put every checked deposition from a halide, a carbonyl or RuO4 too far uphill, by about half of its enthalpy's mean size, so a lack of growth, or etching, may be false even where they agree. This model missed our pass mark against published processes (70% of each outcome right, and temperatures within 50 K, better than guessing their median and 75% in order). So did an earlier version, whose cases guided its changes. It ran at its own doses, on flat faces, and is fitted to no case, but wasn't built blind to any. Growth counted, self-limited or not, at any temperature that the paper tried, unless one foreign solid stayed favoured. The figures are rev-vdW-DF2's. Its new cases are too few for a pass. Of 6 processes that grew the metal, it grew it in 3, but all of those are just old cases with one more dose. In 6 that grew an oxide or a nitride, it grew no metal, but nothing else either. For 7 precursors, its temperatures of decomposition were a mean 219 K from the published ones (42% of the absolute temperature; +162 K with its sign), or 120 K (23%; +40 K) if their carbon can become graphite, against 85 K for guessing their median. Many of the published ones are only upper bounds, and one is disputed. On the old cases, which are no test of the changes, it grew the metal in 19 of the 24 that did (RPBE in 4, and rev-vdW-DF2 in 2 if every adsorbate crowds every other), and wrongly in 3 of the 11 that didn't. It was off by 78 K (16%; +58 K) in 18 lowest reported temperatures of growth, against 47 K for guessing, and by 267 K (50%; +255 K) in 8 of decomposition, or 126 K (24%; +37 K) with graphite, against 86 K. Temperatures outside 50 to 650 °C count as those ends, and without graphite 9 of the 15 precursors didn't decompose below 650 °C. Most of the processes that grew the metal burn the ligands of Ru, Rh or Ir, and none confirms the model's growth from a chloride, or of a silicide or an aluminide. The model also missed our pass mark on published processes for Co, Cu, Ni, Pt, W and four nitrides, with no silicide or aluminide among them. They were listed beforehand, but the model was then changed after runs on closely related cycles, and a few weren't calculated. In rev-vdW-DF2 it grew the metal in 13 of 15 that did (7 if every adsorbate crowds every other, and 4 in RPBE), though two of those were only a Cu precursor's own decomposition. The count stayed at 13 until more of nitrogen's steps were added, which made it 14, but that came after these results had been seen, so the gain is no test. It grew the metal in just 2 of 12 more that had been set aside as poorer tests. It grew a conducting nitride in 2 of 10 that did, and only from 450 °C. Of 28 that gave an oxide, another nitride or nothing, it wrongly grew the conductor in 11 (4 with that crowding), and nothing in 14. With O₂ or O₃ as the only co-reactant, all 12 processes of Co, Cu, Ni and W really gave oxides, but it gave the metal in 7. It was off by a mean 122 K (23% of the absolute temperature; +89 K with its sign) in 11 lowest reported temperatures of growth, most of all on the nitrides, against 79 K for guessing their median. In 11 temperatures of decomposition, many only bounds and none on Cu or Ni, it was off by 264 K (51%; +264 K), or 135 K (26%; +84 K) with graphite, against 66 K. Those figures count as 650 °C the 2 that didn't grow below that, and the 7 that didn't decompose (1 with graphite)."], "members": [{"member": "Ir(C2H4)2(acac)", "note": "No temperature can be given in RPBE. The precursor's carbon has no sink in the model's main runs, so any that stays shuts the face, and limits the growth by assumption. A lack of deposition by the precursor alone, or a window's upper end, is therefore no sign that it's stable. In the other limit, if its carbon can also become graphite with no barrier, which may be too easy, the precursor alone first goes on depositing at 150 °C in rev-vdW-DF2.", "rev-vdW-DF2": 623.0, "r²SCAN+rVV10": 648.0, "optB88-vdW": 598.0}, {"member": "Ir(C2H4)2Cp", "note": "No temperature can be given in rev-vdW-DF2, r²SCAN+rVV10, optB88-vdW and RPBE. The precursor's carbon has no sink in the model's main runs, so any that stays shuts the face, and limits the growth by assumption. A lack of deposition by the precursor alone, or a window's upper end, is therefore no sign that it's stable. In the other limit, if its carbon can also become graphite with no barrier, which may be too easy, the precursor alone first goes on depositing at 400 °C in rev-vdW-DF2."}, {"member": "Ir(CH2CHCH2)(CO)3", "note": "With shared crowding, 373 K. The precursor's carbon has no sink in the model's main runs, so any that stays shuts the face, and limits the growth by assumption. A lack of deposition by the precursor alone, or a window's upper end, is therefore no sign that it's stable. In the other limit, if its carbon can also become graphite with no barrier, which may be too easy, the precursor alone first goes on depositing at 75 °C in rev-vdW-DF2.", "rev-vdW-DF2": 348.0, "r²SCAN+rVV10": 373.0, "optB88-vdW": 348.0}, {"member": "Ir(CH2CHCH2)3", "note": "No temperature can be given in RPBE. With shared crowding, 623 K. As the precursor lands, a ligand already lets go of much of its hold on the metal, so its binding includes that, and its first barriers aren't those of the whole molecule. Whether a search finds such a form is partly chance, and can make similar precursors' binding differ by over 2 eV. The precursor's carbon has no sink in the model's main runs, so any that stays shuts the face, and limits the growth by assumption. A lack of deposition by the precursor alone, or a window's upper end, is therefore no sign that it's stable.", "rev-vdW-DF2": 673.0, "r²SCAN+rVV10": 573.0, "optB88-vdW": 648.0}, {"member": "Ir(CH2CHCHCH2)Cp", "note": "No temperature can be given in RPBE. With shared crowding, 773 K. The precursor's carbon has no sink in the model's main runs, so any that stays shuts the face, and limits the growth by assumption. A lack of deposition by the precursor alone, or a window's upper end, is therefore no sign that it's stable. In the other limit, if its carbon can also become graphite with no barrier, which may be too easy, the precursor alone first goes on depositing at 475 °C in rev-vdW-DF2.", "rev-vdW-DF2": 848.0, "r²SCAN+rVV10": 873.0, "optB88-vdW": 848.0}, {"member": "Ir(EtCp)(CO)2", "note": "No temperature can be given in r²SCAN+rVV10. With shared crowding, 373 K. At 600 °C in r²SCAN+rVV10 the deposit rises in step with the precursor's dose, though the precursor alone deposits almost nothing. That run has only the shared steps, and may crowd the precursor's own O, N or Si differently, so either result may be false. As the precursor lands, a ligand already lets go of much of its hold on the metal, so its binding includes that, and its first barriers aren't those of the whole molecule. Whether a search finds such a form is partly chance, and can make similar precursors' binding differ by over 2 eV. The precursor's carbon has no sink in the model's main runs, so any that stays shuts the face, and limits the growth by assumption. A lack of deposition by the precursor alone, or a window's upper end, is therefore no sign that it's stable. In the other limit, if its carbon can also become graphite with no barrier, which may be too easy, the precursor alone first goes on depositing at 225 °C in rev-vdW-DF2.", "RPBE": 598.0}, {"member": "Ir(EtCp)(chd)", "note": "No temperature can be given in rev-vdW-DF2, r²SCAN+rVV10, optB88-vdW and RPBE. The precursor's carbon has no sink in the model's main runs, so any that stays shuts the face, and limits the growth by assumption. A lack of deposition by the precursor alone, or a window's upper end, is therefore no sign that it's stable. In the other limit, if its carbon can also become graphite with no barrier, which may be too easy, the precursor alone first goes on depositing at 350 °C in rev-vdW-DF2."}, {"member": "Ir(EtCp)(cod)", "note": "No temperature can be given in rev-vdW-DF2, r²SCAN+rVV10, optB88-vdW and RPBE. The precursor's carbon has no sink in the model's main runs, so any that stays shuts the face, and limits the growth by assumption. A lack of deposition by the precursor alone, or a window's upper end, is therefore no sign that it's stable. In the other limit, if its carbon can also become graphite with no barrier, which may be too easy, the precursor alone first goes on depositing at 350 °C in rev-vdW-DF2."}, {"member": "Ir(Me-amd)(CO)2", "note": "With shared crowding, 398 K. The precursor's carbon has no sink in the model's main runs, so any that stays shuts the face, and limits the growth by assumption. A lack of deposition by the precursor alone, or a window's upper end, is therefore no sign that it's stable. In the other limit, if its carbon can also become graphite with no barrier, which may be too easy, the precursor alone first goes on depositing at 175 °C in rev-vdW-DF2.", "r²SCAN+rVV10": 548.0, "optB88-vdW": 448.0}, {"member": "Ir(MeCp)(chd)", "note": "No temperature can be given in rev-vdW-DF2, r²SCAN+rVV10, optB88-vdW and RPBE. The precursor's carbon has no sink in the model's main runs, so any that stays shuts the face, and limits the growth by assumption. A lack of deposition by the precursor alone, or a window's upper end, is therefore no sign that it's stable. In the other limit, if its carbon can also become graphite with no barrier, which may be too easy, the precursor alone first goes on depositing at 425 °C in rev-vdW-DF2."}, {"member": "Ir(MeCp)(cod)", "note": "No temperature can be given in rev-vdW-DF2, r²SCAN+rVV10, optB88-vdW and RPBE. The precursor's carbon has no sink in the model's main runs, so any that stays shuts the face, and limits the growth by assumption. A lack of deposition by the precursor alone, or a window's upper end, is therefore no sign that it's stable. In the other limit, if its carbon can also become graphite with no barrier, which may be too easy, the precursor alone first goes on depositing at 400 °C in rev-vdW-DF2."}, {"member": "Ir(acac)(CO)2", "note": "No temperature can be given in RPBE. The precursor's carbon has no sink in the model's main runs, so any that stays shuts the face, and limits the growth by assumption. A lack of deposition by the precursor alone, or a window's upper end, is therefore no sign that it's stable. In the other limit, if its carbon can also become graphite with no barrier, which may be too easy, the precursor alone first goes on depositing at 175 °C in rev-vdW-DF2.", "rev-vdW-DF2": 573.0, "r²SCAN+rVV10": 598.0, "optB88-vdW": 573.0}, {"member": "Ir(acac)3", "note": "No temperature can be given in rev-vdW-DF2, r²SCAN+rVV10, optB88-vdW and RPBE. The precursor's carbon has no sink in the model's main runs, so any that stays shuts the face, and limits the growth by assumption. A lack of deposition by the precursor alone, or a window's upper end, is therefore no sign that it's stable. In the other limit, if its carbon can also become graphite with no barrier, which may be too easy, the precursor alone first goes on depositing at 225 °C in rev-vdW-DF2."}, {"member": "Ir(cod)Cp", "note": "No temperature can be given in rev-vdW-DF2, r²SCAN+rVV10, optB88-vdW and RPBE. With shared crowding, 923 K. The precursor's carbon has no sink in the model's main runs, so any that stays shuts the face, and limits the growth by assumption. A lack of deposition by the precursor alone, or a window's upper end, is therefore no sign that it's stable. In the other limit, if its carbon can also become graphite with no barrier, which may be too easy, the precursor alone first goes on depositing at 450 °C in rev-vdW-DF2."}, {"member": "Ir(hfac)(CO)2", "note": "No temperature can be given in rev-vdW-DF2, r²SCAN+rVV10, optB88-vdW and RPBE. The precursor's carbon has no sink in the model's main runs, so any that stays shuts the face, and limits the growth by assumption. A lack of deposition by the precursor alone, or a window's upper end, is therefore no sign that it's stable. In the other limit, if its carbon can also become graphite with no barrier, which may be too easy, the precursor alone still stops up to 650 °C in rev-vdW-DF2. Other residues, or fragments that don't reach bare C, can still shut the face, so that is no sign of stability either."}, {"member": "IrCl(CO)3", "note": "The precursor's carbon has no sink in the model's main runs, so any that stays shuts the face, and limits the growth by assumption. A lack of deposition by the precursor alone, or a window's upper end, is therefore no sign that it's stable. IrCl3 (which is assumed to be as volatile as IrI3) leaves as fast as its vapour pressure in the model allows at 525 to 600 °C in rev-vdW-DF2; 575 to 650 °C in r²SCAN+rVV10; 550 to 650 °C in optB88-vdW. That rate is an upper bound, and the pressure can be several powers of ten off, so any etching, onset or end of growth there is unsure.", "optB88-vdW": 498.0, "RPBE": 498.0}, {"member": "IrCl3", "note": "In rev-vdW-DF2, if it is as volatile as IrI3, IrCl3's dose is over 10,000 times its vapour pressure at 50 to 600 °C, so it would probably just condense there. The model doesn't let it, so any growth there may be false.", "rev-vdW-DF2": 498.0, "r²SCAN+rVV10": 548.0, "optB88-vdW": 498.0, "RPBE": 498.0}, {"member": "IrCp(CO)2", "note": "No temperature can be given in rev-vdW-DF2, r²SCAN+rVV10, optB88-vdW and RPBE. As the precursor lands, a ligand already lets go of much of its hold on the metal, so its binding includes that, and its first barriers aren't those of the whole molecule. Whether a search finds such a form is partly chance, and can make similar precursors' binding differ by over 2 eV. The precursor's carbon has no sink in the model's main runs, so any that stays shuts the face, and limits the growth by assumption. A lack of deposition by the precursor alone, or a window's upper end, is therefore no sign that it's stable. In the other limit, if its carbon can also become graphite with no barrier, which may be too easy, the precursor alone first goes on depositing at 450 °C in rev-vdW-DF2."}, {"member": "IrH(CO)4", "note": "With shared crowding, 373 K. The precursor's carbon has no sink in the model's main runs, so any that stays shuts the face, and limits the growth by assumption. A lack of deposition by the precursor alone, or a window's upper end, is therefore no sign that it's stable. In the other limit, if its carbon can also become graphite with no barrier, which may be too easy, the precursor alone first goes on depositing at 75 °C in rev-vdW-DF2.", "rev-vdW-DF2": 348.0, "r²SCAN+rVV10": 373.0, "optB88-vdW": 348.0, "RPBE": 348.0}, {"member": "IrH(PF3)4", "note": "None up to 923 K in rev-vdW-DF2 and RPBE.", "r²SCAN+rVV10": 373.0, "optB88-vdW": 448.0}]}, {"quantity": "the lowest temperature at which one dose of the precursor by itself leaves a C atom a nm² in broken ligands, in K", "methods_and_checks": ["Our own mean-field simulations of thermal ALD on one face of the film, every 25 °C from 50 to 650 °C, with rate constants from plane-wave DFT: rev-vdW-DF2's structures and vibrations, and each functional's single points. The model has only the film's own surface and buries free carbon only where a quantity says so, so it can miss the decomposition that ends a real window. It assumes that by-products never return, so that an uphill cycle can run, that a dose of Si or B limits itself, and that just one layer of a compound film can react in a cycle, and mixes freely. It also assumes that H and a co-reactant's own species don't crowd the precursor's, though in DFT's layers they do. Many windows rest on that, so a note gives rev-vdW-DF2's value with shared crowding where it differs. Each cycle has its own list of steps, whose choice can change a carbon-bearing precursor's growth hundreds of times, and decide whether there is any. A full layer can jam, since a step's products need their whole size in it, which can give a false lack of growth. Growth counts as the film's where it's near its composition, the precursor doesn't go on depositing with its residues, and no one foreign solid stays favoured, with over one atom a nm² of its foreign elements on the face, through all the doses (in unlimited growth, the precursor's) of the last cycle, or of most of the last ones where they swing. One usually is after some dose, so a real film may be impure. Growth doesn't count as self-limited where a longer dose of the precursor, or of a co-reactant with Al or Zn, was found to raise the deposit steeply, to several layers. All four functionals put every checked deposition from a halide, a carbonyl or RuO4 too far uphill, by about half of its enthalpy's mean size, so a lack of growth, or etching, may be false even where they agree. This model missed our pass mark against published processes (70% of each outcome right, and temperatures within 50 K, better than guessing their median and 75% in order). So did an earlier version, whose cases guided its changes. It ran at its own doses, on flat faces, and is fitted to no case, but wasn't built blind to any. Growth counted, self-limited or not, at any temperature that the paper tried, unless one foreign solid stayed favoured. The figures are rev-vdW-DF2's. Its new cases are too few for a pass. Of 6 processes that grew the metal, it grew it in 3, but all of those are just old cases with one more dose. In 6 that grew an oxide or a nitride, it grew no metal, but nothing else either. For 7 precursors, its temperatures of decomposition were a mean 219 K from the published ones (42% of the absolute temperature; +162 K with its sign), or 120 K (23%; +40 K) if their carbon can become graphite, against 85 K for guessing their median. Many of the published ones are only upper bounds, and one is disputed. On the old cases, which are no test of the changes, it grew the metal in 19 of the 24 that did (RPBE in 4, and rev-vdW-DF2 in 2 if every adsorbate crowds every other), and wrongly in 3 of the 11 that didn't. It was off by 78 K (16%; +58 K) in 18 lowest reported temperatures of growth, against 47 K for guessing, and by 267 K (50%; +255 K) in 8 of decomposition, or 126 K (24%; +37 K) with graphite, against 86 K. Temperatures outside 50 to 650 °C count as those ends, and without graphite 9 of the 15 precursors didn't decompose below 650 °C. Most of the processes that grew the metal burn the ligands of Ru, Rh or Ir, and none confirms the model's growth from a chloride, or of a silicide or an aluminide. The model also missed our pass mark on published processes for Co, Cu, Ni, Pt, W and four nitrides, with no silicide or aluminide among them. They were listed beforehand, but the model was then changed after runs on closely related cycles, and a few weren't calculated. In rev-vdW-DF2 it grew the metal in 13 of 15 that did (7 if every adsorbate crowds every other, and 4 in RPBE), though two of those were only a Cu precursor's own decomposition. The count stayed at 13 until more of nitrogen's steps were added, which made it 14, but that came after these results had been seen, so the gain is no test. It grew the metal in just 2 of 12 more that had been set aside as poorer tests. It grew a conducting nitride in 2 of 10 that did, and only from 450 °C. Of 28 that gave an oxide, another nitride or nothing, it wrongly grew the conductor in 11 (4 with that crowding), and nothing in 14. With O₂ or O₃ as the only co-reactant, all 12 processes of Co, Cu, Ni and W really gave oxides, but it gave the metal in 7. It was off by a mean 122 K (23% of the absolute temperature; +89 K with its sign) in 11 lowest reported temperatures of growth, most of all on the nitrides, against 79 K for guessing their median. In 11 temperatures of decomposition, many only bounds and none on Cu or Ni, it was off by 264 K (51%; +264 K), or 135 K (26%; +84 K) with graphite, against 66 K. Those figures count as 650 °C the 2 that didn't grow below that, and the 7 that didn't decompose (1 with graphite)."], "members": [{"member": "Ir(C2H4)2(acac)", "note": "None up to 923 K in RPBE. Perhaps lower in rev-vdW-DF2, r²SCAN+rVV10 and optB88-vdW. The precursor's carbon has no sink in the model's main runs, so any that stays shuts the face, and limits the growth by assumption. A lack of deposition by the precursor alone, or a window's upper end, is therefore no sign that it's stable. In the other limit, if its carbon can also become graphite with no barrier, which may be too easy, the precursor alone first goes on depositing at 150 °C in rev-vdW-DF2."}, {"member": "Ir(C2H4)2Cp", "note": "None up to 923 K in RPBE. Perhaps lower in rev-vdW-DF2, r²SCAN+rVV10 and optB88-vdW. The precursor's carbon has no sink in the model's main runs, so any that stays shuts the face, and limits the growth by assumption. A lack of deposition by the precursor alone, or a window's upper end, is therefore no sign that it's stable. In the other limit, if its carbon can also become graphite with no barrier, which may be too easy, the precursor alone first goes on depositing at 400 °C in rev-vdW-DF2."}, {"member": "Ir(CH2CHCH2)(CO)3", "note": "Perhaps lower in rev-vdW-DF2, r²SCAN+rVV10 and optB88-vdW. With shared crowding, 398 K. The precursor's carbon has no sink in the model's main runs, so any that stays shuts the face, and limits the growth by assumption. A lack of deposition by the precursor alone, or a window's upper end, is therefore no sign that it's stable. In the other limit, if its carbon can also become graphite with no barrier, which may be too easy, the precursor alone first goes on depositing at 75 °C in rev-vdW-DF2.", "RPBE": 498.0}, {"member": "Ir(CH2CHCH2)3", "note": "None up to 923 K in RPBE. Perhaps lower in rev-vdW-DF2, r²SCAN+rVV10 and optB88-vdW. As the precursor lands, a ligand already lets go of much of its hold on the metal, so its binding includes that, and its first barriers aren't those of the whole molecule. Whether a search finds such a form is partly chance, and can make similar precursors' binding differ by over 2 eV. The precursor's carbon has no sink in the model's main runs, so any that stays shuts the face, and limits the growth by assumption. A lack of deposition by the precursor alone, or a window's upper end, is therefore no sign that it's stable."}, {"member": "Ir(CH2CHCHCH2)Cp", "note": "None up to 923 K in RPBE. Perhaps lower in rev-vdW-DF2, r²SCAN+rVV10 and optB88-vdW. The precursor's carbon has no sink in the model's main runs, so any that stays shuts the face, and limits the growth by assumption. A lack of deposition by the precursor alone, or a window's upper end, is therefore no sign that it's stable. In the other limit, if its carbon can also become graphite with no barrier, which may be too easy, the precursor alone first goes on depositing at 475 °C in rev-vdW-DF2."}, {"member": "Ir(EtCp)(CO)2", "note": "Perhaps lower in rev-vdW-DF2, r²SCAN+rVV10 and optB88-vdW. At 600 °C in r²SCAN+rVV10 the deposit rises in step with the precursor's dose, though the precursor alone deposits almost nothing. That run has only the shared steps, and may crowd the precursor's own O, N or Si differently, so either result may be false. As the precursor lands, a ligand already lets go of much of its hold on the metal, so its binding includes that, and its first barriers aren't those of the whole molecule. Whether a search finds such a form is partly chance, and can make similar precursors' binding differ by over 2 eV. The precursor's carbon has no sink in the model's main runs, so any that stays shuts the face, and limits the growth by assumption. A lack of deposition by the precursor alone, or a window's upper end, is therefore no sign that it's stable. In the other limit, if its carbon can also become graphite with no barrier, which may be too easy, the precursor alone first goes on depositing at 225 °C in rev-vdW-DF2."}, {"member": "Ir(EtCp)(chd)", "note": "None up to 923 K in RPBE. Perhaps lower in rev-vdW-DF2, r²SCAN+rVV10 and optB88-vdW. The precursor's carbon has no sink in the model's main runs, so any that stays shuts the face, and limits the growth by assumption. A lack of deposition by the precursor alone, or a window's upper end, is therefore no sign that it's stable. In the other limit, if its carbon can also become graphite with no barrier, which may be too easy, the precursor alone first goes on depositing at 350 °C in rev-vdW-DF2."}, {"member": "Ir(EtCp)(cod)", "note": "None up to 923 K in RPBE. Perhaps lower in rev-vdW-DF2, r²SCAN+rVV10 and optB88-vdW. The precursor's carbon has no sink in the model's main runs, so any that stays shuts the face, and limits the growth by assumption. A lack of deposition by the precursor alone, or a window's upper end, is therefore no sign that it's stable. In the other limit, if its carbon can also become graphite with no barrier, which may be too easy, the precursor alone first goes on depositing at 350 °C in rev-vdW-DF2."}, {"member": "Ir(Me-amd)(CO)2", "note": "Perhaps lower in rev-vdW-DF2, r²SCAN+rVV10 and optB88-vdW. The precursor's carbon has no sink in the model's main runs, so any that stays shuts the face, and limits the growth by assumption. A lack of deposition by the precursor alone, or a window's upper end, is therefore no sign that it's stable. In the other limit, if its carbon can also become graphite with no barrier, which may be too easy, the precursor alone first goes on depositing at 175 °C in rev-vdW-DF2.", "RPBE": 448.0}, {"member": "Ir(MeCp)(chd)", "note": "None up to 923 K in RPBE. Perhaps lower in rev-vdW-DF2, r²SCAN+rVV10 and optB88-vdW. The precursor's carbon has no sink in the model's main runs, so any that stays shuts the face, and limits the growth by assumption. A lack of deposition by the precursor alone, or a window's upper end, is therefore no sign that it's stable. In the other limit, if its carbon can also become graphite with no barrier, which may be too easy, the precursor alone first goes on depositing at 425 °C in rev-vdW-DF2."}, {"member": "Ir(MeCp)(cod)", "note": "None up to 923 K in RPBE. Perhaps lower in rev-vdW-DF2, r²SCAN+rVV10 and optB88-vdW. The precursor's carbon has no sink in the model's main runs, so any that stays shuts the face, and limits the growth by assumption. A lack of deposition by the precursor alone, or a window's upper end, is therefore no sign that it's stable. In the other limit, if its carbon can also become graphite with no barrier, which may be too easy, the precursor alone first goes on depositing at 400 °C in rev-vdW-DF2."}, {"member": "Ir(acac)(CO)2", "note": "None up to 923 K in RPBE. Perhaps lower in rev-vdW-DF2, r²SCAN+rVV10 and optB88-vdW. The precursor's carbon has no sink in the model's main runs, so any that stays shuts the face, and limits the growth by assumption. A lack of deposition by the precursor alone, or a window's upper end, is therefore no sign that it's stable. In the other limit, if its carbon can also become graphite with no barrier, which may be too easy, the precursor alone first goes on depositing at 175 °C in rev-vdW-DF2."}, {"member": "Ir(acac)3", "note": "None up to 923 K in RPBE. Perhaps lower in rev-vdW-DF2, r²SCAN+rVV10 and optB88-vdW. The precursor's carbon has no sink in the model's main runs, so any that stays shuts the face, and limits the growth by assumption. A lack of deposition by the precursor alone, or a window's upper end, is therefore no sign that it's stable. In the other limit, if its carbon can also become graphite with no barrier, which may be too easy, the precursor alone first goes on depositing at 225 °C in rev-vdW-DF2."}, {"member": "Ir(cod)Cp", "note": "None up to 923 K in RPBE. Perhaps lower in rev-vdW-DF2, r²SCAN+rVV10 and optB88-vdW. The precursor's carbon has no sink in the model's main runs, so any that stays shuts the face, and limits the growth by assumption. A lack of deposition by the precursor alone, or a window's upper end, is therefore no sign that it's stable. In the other limit, if its carbon can also become graphite with no barrier, which may be too easy, the precursor alone first goes on depositing at 450 °C in rev-vdW-DF2."}, {"member": "Ir(hfac)(CO)2", "note": "None up to 923 K in RPBE. Perhaps lower in rev-vdW-DF2, r²SCAN+rVV10 and optB88-vdW. The precursor's carbon has no sink in the model's main runs, so any that stays shuts the face, and limits the growth by assumption. A lack of deposition by the precursor alone, or a window's upper end, is therefore no sign that it's stable. In the other limit, if its carbon can also become graphite with no barrier, which may be too easy, the precursor alone still stops up to 650 °C in rev-vdW-DF2. Other residues, or fragments that don't reach bare C, can still shut the face, so that is no sign of stability either."}, {"member": "IrCl(CO)3", "note": "None up to 923 K in rev-vdW-DF2, r²SCAN+rVV10, optB88-vdW and RPBE. The precursor's carbon has no sink in the model's main runs, so any that stays shuts the face, and limits the growth by assumption. A lack of deposition by the precursor alone, or a window's upper end, is therefore no sign that it's stable. IrCl3 (which is assumed to be as volatile as IrI3) leaves as fast as its vapour pressure in the model allows at 525 to 600 °C in rev-vdW-DF2; 575 to 650 °C in r²SCAN+rVV10; 550 to 650 °C in optB88-vdW. That rate is an upper bound, and the pressure can be several powers of ten off, so any etching, onset or end of growth there is unsure."}, {"member": "IrCp(CO)2", "note": "Perhaps lower in rev-vdW-DF2, r²SCAN+rVV10 and optB88-vdW. With shared crowding, 373 K. As the precursor lands, a ligand already lets go of much of its hold on the metal, so its binding includes that, and its first barriers aren't those of the whole molecule. Whether a search finds such a form is partly chance, and can make similar precursors' binding differ by over 2 eV. The precursor's carbon has no sink in the model's main runs, so any that stays shuts the face, and limits the growth by assumption. A lack of deposition by the precursor alone, or a window's upper end, is therefore no sign that it's stable. In the other limit, if its carbon can also become graphite with no barrier, which may be too easy, the precursor alone first goes on depositing at 450 °C in rev-vdW-DF2.", "RPBE": 598.0}, {"member": "IrH(CO)4", "note": "None up to 923 K in rev-vdW-DF2, r²SCAN+rVV10, optB88-vdW and RPBE. The precursor's carbon has no sink in the model's main runs, so any that stays shuts the face, and limits the growth by assumption. A lack of deposition by the precursor alone, or a window's upper end, is therefore no sign that it's stable. In the other limit, if its carbon can also become graphite with no barrier, which may be too easy, the precursor alone first goes on depositing at 75 °C in rev-vdW-DF2."}]}, {"quantity": "the lowest temperature at which the precursor by itself goes on depositing if its carbon can also become graphite with no barrier, in K", "methods_and_checks": ["Our own mean-field simulations of thermal ALD on one face of the film, every 25 °C from 50 to 650 °C, with rate constants from plane-wave DFT: rev-vdW-DF2's structures and vibrations, and each functional's single points. The model has only the film's own surface and buries free carbon only where a quantity says so, so it can miss the decomposition that ends a real window. It assumes that by-products never return, so that an uphill cycle can run, that a dose of Si or B limits itself, and that just one layer of a compound film can react in a cycle, and mixes freely. It also assumes that H and a co-reactant's own species don't crowd the precursor's, though in DFT's layers they do. Many windows rest on that, so a note gives rev-vdW-DF2's value with shared crowding where it differs. Each cycle has its own list of steps, whose choice can change a carbon-bearing precursor's growth hundreds of times, and decide whether there is any. A full layer can jam, since a step's products need their whole size in it, which can give a false lack of growth. Growth counts as the film's where it's near its composition, the precursor doesn't go on depositing with its residues, and no one foreign solid stays favoured, with over one atom a nm² of its foreign elements on the face, through all the doses (in unlimited growth, the precursor's) of the last cycle, or of most of the last ones where they swing. One usually is after some dose, so a real film may be impure. Growth doesn't count as self-limited where a longer dose of the precursor, or of a co-reactant with Al or Zn, was found to raise the deposit steeply, to several layers. All four functionals put every checked deposition from a halide, a carbonyl or RuO4 too far uphill, by about half of its enthalpy's mean size, so a lack of growth, or etching, may be false even where they agree. This model missed our pass mark against published processes (70% of each outcome right, and temperatures within 50 K, better than guessing their median and 75% in order). So did an earlier version, whose cases guided its changes. It ran at its own doses, on flat faces, and is fitted to no case, but wasn't built blind to any. Growth counted, self-limited or not, at any temperature that the paper tried, unless one foreign solid stayed favoured. The figures are rev-vdW-DF2's. Its new cases are too few for a pass. Of 6 processes that grew the metal, it grew it in 3, but all of those are just old cases with one more dose. In 6 that grew an oxide or a nitride, it grew no metal, but nothing else either. For 7 precursors, its temperatures of decomposition were a mean 219 K from the published ones (42% of the absolute temperature; +162 K with its sign), or 120 K (23%; +40 K) if their carbon can become graphite, against 85 K for guessing their median. Many of the published ones are only upper bounds, and one is disputed. On the old cases, which are no test of the changes, it grew the metal in 19 of the 24 that did (RPBE in 4, and rev-vdW-DF2 in 2 if every adsorbate crowds every other), and wrongly in 3 of the 11 that didn't. It was off by 78 K (16%; +58 K) in 18 lowest reported temperatures of growth, against 47 K for guessing, and by 267 K (50%; +255 K) in 8 of decomposition, or 126 K (24%; +37 K) with graphite, against 86 K. Temperatures outside 50 to 650 °C count as those ends, and without graphite 9 of the 15 precursors didn't decompose below 650 °C. Most of the processes that grew the metal burn the ligands of Ru, Rh or Ir, and none confirms the model's growth from a chloride, or of a silicide or an aluminide. The model also missed our pass mark on published processes for Co, Cu, Ni, Pt, W and four nitrides, with no silicide or aluminide among them. They were listed beforehand, but the model was then changed after runs on closely related cycles, and a few weren't calculated. In rev-vdW-DF2 it grew the metal in 13 of 15 that did (7 if every adsorbate crowds every other, and 4 in RPBE), though two of those were only a Cu precursor's own decomposition. The count stayed at 13 until more of nitrogen's steps were added, which made it 14, but that came after these results had been seen, so the gain is no test. It grew the metal in just 2 of 12 more that had been set aside as poorer tests. It grew a conducting nitride in 2 of 10 that did, and only from 450 °C. Of 28 that gave an oxide, another nitride or nothing, it wrongly grew the conductor in 11 (4 with that crowding), and nothing in 14. With O₂ or O₃ as the only co-reactant, all 12 processes of Co, Cu, Ni and W really gave oxides, but it gave the metal in 7. It was off by a mean 122 K (23% of the absolute temperature; +89 K with its sign) in 11 lowest reported temperatures of growth, most of all on the nitrides, against 79 K for guessing their median. In 11 temperatures of decomposition, many only bounds and none on Cu or Ni, it was off by 264 K (51%; +264 K), or 135 K (26%; +84 K) with graphite, against 66 K. Those figures count as 650 °C the 2 that didn't grow below that, and the 7 that didn't decompose (1 with graphite)."], "members": [{"member": "Ir(C2H4)2(acac)", "note": "No temperature can be given in RPBE. With shared crowding, 448 K. The precursor's carbon has no sink in the model's main runs, so any that stays shuts the face, and limits the growth by assumption. A lack of deposition by the precursor alone, or a window's upper end, is therefore no sign that it's stable. In the other limit, if its carbon can also become graphite with no barrier, which may be too easy, the precursor alone first goes on depositing at 150 °C in rev-vdW-DF2.", "rev-vdW-DF2": 423.0, "optB88-vdW": 423.0}, {"member": "Ir(C2H4)2Cp", "note": "No temperature can be given in RPBE. The precursor's carbon has no sink in the model's main runs, so any that stays shuts the face, and limits the growth by assumption. A lack of deposition by the precursor alone, or a window's upper end, is therefore no sign that it's stable. In the other limit, if its carbon can also become graphite with no barrier, which may be too easy, the precursor alone first goes on depositing at 400 °C in rev-vdW-DF2.", "rev-vdW-DF2": 673.0, "r²SCAN+rVV10": 698.0, "optB88-vdW": 673.0}, {"member": "Ir(CH2CHCH2)(CO)3", "note": "With shared crowding, 373 K. The precursor's carbon has no sink in the model's main runs, so any that stays shuts the face, and limits the growth by assumption. A lack of deposition by the precursor alone, or a window's upper end, is therefore no sign that it's stable. In the other limit, if its carbon can also become graphite with no barrier, which may be too easy, the precursor alone first goes on depositing at 75 °C in rev-vdW-DF2.", "rev-vdW-DF2": 348.0, "r²SCAN+rVV10": 373.0, "optB88-vdW": 348.0}, {"member": "Ir(CH2CHCH2)3", "note": "No temperature can be given in RPBE. As the precursor lands, a ligand already lets go of much of its hold on the metal, so its binding includes that, and its first barriers aren't those of the whole molecule. Whether a search finds such a form is partly chance, and can make similar precursors' binding differ by over 2 eV. The precursor's carbon has no sink in the model's main runs, so any that stays shuts the face, and limits the growth by assumption. A lack of deposition by the precursor alone, or a window's upper end, is therefore no sign that it's stable."}, {"member": "Ir(CH2CHCHCH2)Cp", "note": "No temperature can be given in RPBE. With shared crowding, 723 K. The precursor's carbon has no sink in the model's main runs, so any that stays shuts the face, and limits the growth by assumption. A lack of deposition by the precursor alone, or a window's upper end, is therefore no sign that it's stable. In the other limit, if its carbon can also become graphite with no barrier, which may be too easy, the precursor alone first goes on depositing at 475 °C in rev-vdW-DF2.", "rev-vdW-DF2": 748.0, "r²SCAN+rVV10": 773.0, "optB88-vdW": 748.0}, {"member": "Ir(EtCp)(CO)2", "note": "With shared crowding, 373 K. At 600 °C in r²SCAN+rVV10 the deposit rises in step with the precursor's dose, though the precursor alone deposits almost nothing. That run has only the shared steps, and may crowd the precursor's own O, N or Si differently, so either result may be false. As the precursor lands, a ligand already lets go of much of its hold on the metal, so its binding includes that, and its first barriers aren't those of the whole molecule. Whether a search finds such a form is partly chance, and can make similar precursors' binding differ by over 2 eV. The precursor's carbon has no sink in the model's main runs, so any that stays shuts the face, and limits the growth by assumption. A lack of deposition by the precursor alone, or a window's upper end, is therefore no sign that it's stable. In the other limit, if its carbon can also become graphite with no barrier, which may be too easy, the precursor alone first goes on depositing at 225 °C in rev-vdW-DF2.", "rev-vdW-DF2": 498.0, "r²SCAN+rVV10": 573.0, "RPBE": 598.0}, {"member": "Ir(EtCp)(chd)", "note": "No temperature can be given in RPBE. The precursor's carbon has no sink in the model's main runs, so any that stays shuts the face, and limits the growth by assumption. A lack of deposition by the precursor alone, or a window's upper end, is therefore no sign that it's stable. In the other limit, if its carbon can also become graphite with no barrier, which may be too easy, the precursor alone first goes on depositing at 350 °C in rev-vdW-DF2.", "rev-vdW-DF2": 623.0, "r²SCAN+rVV10": 673.0, "optB88-vdW": 623.0}, {"member": "Ir(EtCp)(cod)", "note": "No temperature can be given in RPBE. The precursor's carbon has no sink in the model's main runs, so any that stays shuts the face, and limits the growth by assumption. A lack of deposition by the precursor alone, or a window's upper end, is therefore no sign that it's stable. In the other limit, if its carbon can also become graphite with no barrier, which may be too easy, the precursor alone first goes on depositing at 350 °C in rev-vdW-DF2.", "rev-vdW-DF2": 623.0, "r²SCAN+rVV10": 698.0, "optB88-vdW": 623.0}, {"member": "Ir(Me-amd)(CO)2", "note": "With shared crowding, 398 K. The precursor's carbon has no sink in the model's main runs, so any that stays shuts the face, and limits the growth by assumption. A lack of deposition by the precursor alone, or a window's upper end, is therefore no sign that it's stable. In the other limit, if its carbon can also become graphite with no barrier, which may be too easy, the precursor alone first goes on depositing at 175 °C in rev-vdW-DF2.", "rev-vdW-DF2": 448.0, "r²SCAN+rVV10": 498.0, "optB88-vdW": 448.0}, {"member": "Ir(MeCp)(chd)", "note": "No temperature can be given in RPBE. With shared crowding, 673 K. The precursor's carbon has no sink in the model's main runs, so any that stays shuts the face, and limits the growth by assumption. A lack of deposition by the precursor alone, or a window's upper end, is therefore no sign that it's stable. In the other limit, if its carbon can also become graphite with no barrier, which may be too easy, the precursor alone first goes on depositing at 425 °C in rev-vdW-DF2.", "rev-vdW-DF2": 698.0, "r²SCAN+rVV10": 748.0, "optB88-vdW": 673.0}, {"member": "Ir(MeCp)(cod)", "note": "No temperature can be given in RPBE. With shared crowding, 648 K. The precursor's carbon has no sink in the model's main runs, so any that stays shuts the face, and limits the growth by assumption. A lack of deposition by the precursor alone, or a window's upper end, is therefore no sign that it's stable. In the other limit, if its carbon can also become graphite with no barrier, which may be too easy, the precursor alone first goes on depositing at 400 °C in rev-vdW-DF2.", "rev-vdW-DF2": 673.0, "r²SCAN+rVV10": 673.0, "optB88-vdW": 773.0}, {"member": "Ir(acac)(CO)2", "note": "The precursor's carbon has no sink in the model's main runs, so any that stays shuts the face, and limits the growth by assumption. A lack of deposition by the precursor alone, or a window's upper end, is therefore no sign that it's stable. In the other limit, if its carbon can also become graphite with no barrier, which may be too easy, the precursor alone first goes on depositing at 175 °C in rev-vdW-DF2.", "rev-vdW-DF2": 448.0, "optB88-vdW": 448.0}, {"member": "Ir(acac)3", "note": "No temperature can be given in RPBE. The precursor's carbon has no sink in the model's main runs, so any that stays shuts the face, and limits the growth by assumption. A lack of deposition by the precursor alone, or a window's upper end, is therefore no sign that it's stable. In the other limit, if its carbon can also become graphite with no barrier, which may be too easy, the precursor alone first goes on depositing at 225 °C in rev-vdW-DF2.", "rev-vdW-DF2": 498.0, "r²SCAN+rVV10": 548.0, "optB88-vdW": 498.0}, {"member": "Ir(cod)Cp", "note": "No temperature can be given in RPBE. With shared crowding, 698 K. The precursor's carbon has no sink in the model's main runs, so any that stays shuts the face, and limits the growth by assumption. A lack of deposition by the precursor alone, or a window's upper end, is therefore no sign that it's stable. In the other limit, if its carbon can also become graphite with no barrier, which may be too easy, the precursor alone first goes on depositing at 450 °C in rev-vdW-DF2.", "rev-vdW-DF2": 723.0, "r²SCAN+rVV10": 773.0, "optB88-vdW": 748.0}, {"member": "Ir(hfac)(CO)2", "note": "No temperature can be given in rev-vdW-DF2, r²SCAN+rVV10, optB88-vdW and RPBE. The precursor's carbon has no sink in the model's main runs, so any that stays shuts the face, and limits the growth by assumption. A lack of deposition by the precursor alone, or a window's upper end, is therefore no sign that it's stable. In the other limit, if its carbon can also become graphite with no barrier, which may be too easy, the precursor alone still stops up to 650 °C in rev-vdW-DF2. Other residues, or fragments that don't reach bare C, can still shut the face, so that is no sign of stability either."}, {"member": "IrCl(CO)3", "note": "The precursor's carbon has no sink in the model's main runs, so any that stays shuts the face, and limits the growth by assumption. A lack of deposition by the precursor alone, or a window's upper end, is therefore no sign that it's stable. IrCl3 (which is assumed to be as volatile as IrI3) leaves as fast as its vapour pressure in the model allows at 525 to 600 °C in rev-vdW-DF2; 575 to 650 °C in r²SCAN+rVV10; 550 to 650 °C in optB88-vdW. That rate is an upper bound, and the pressure can be several powers of ten off, so any etching, onset or end of growth there is unsure.", "optB88-vdW": 498.0, "RPBE": 498.0}, {"member": "IrCp(CO)2", "note": "As the precursor lands, a ligand already lets go of much of its hold on the metal, so its binding includes that, and its first barriers aren't those of the whole molecule. Whether a search finds such a form is partly chance, and can make similar precursors' binding differ by over 2 eV. The precursor's carbon has no sink in the model's main runs, so any that stays shuts the face, and limits the growth by assumption. A lack of deposition by the precursor alone, or a window's upper end, is therefore no sign that it's stable. In the other limit, if its carbon can also become graphite with no barrier, which may be too easy, the precursor alone first goes on depositing at 450 °C in rev-vdW-DF2.", "rev-vdW-DF2": 723.0, "r²SCAN+rVV10": 748.0, "optB88-vdW": 723.0, "RPBE": 673.0}, {"member": "IrH(CO)4", "note": "With shared crowding, 373 K. The precursor's carbon has no sink in the model's main runs, so any that stays shuts the face, and limits the growth by assumption. A lack of deposition by the precursor alone, or a window's upper end, is therefore no sign that it's stable. In the other limit, if its carbon can also become graphite with no barrier, which may be too easy, the precursor alone first goes on depositing at 75 °C in rev-vdW-DF2.", "rev-vdW-DF2": 348.0, "r²SCAN+rVV10": 373.0, "optB88-vdW": 348.0, "RPBE": 348.0}]}, {"quantity": "the width of the film's window of self-limited growth up to 400 °C, in K (25 for each temperature in it)", "methods_and_checks": ["Our own mean-field simulations of thermal ALD on one face of the film, every 25 °C from 50 to 650 °C, with rate constants from plane-wave DFT: rev-vdW-DF2's structures and vibrations, and each functional's single points. The model has only the film's own surface and buries free carbon only where a quantity says so, so it can miss the decomposition that ends a real window. It assumes that by-products never return, so that an uphill cycle can run, that a dose of Si or B limits itself, and that just one layer of a compound film can react in a cycle, and mixes freely. It also assumes that H and a co-reactant's own species don't crowd the precursor's, though in DFT's layers they do. Many windows rest on that, so a note gives rev-vdW-DF2's value with shared crowding where it differs. Each cycle has its own list of steps, whose choice can change a carbon-bearing precursor's growth hundreds of times, and decide whether there is any. A full layer can jam, since a step's products need their whole size in it, which can give a false lack of growth. Growth counts as the film's where it's near its composition, the precursor doesn't go on depositing with its residues, and no one foreign solid stays favoured, with over one atom a nm² of its foreign elements on the face, through all the doses (in unlimited growth, the precursor's) of the last cycle, or of most of the last ones where they swing. One usually is after some dose, so a real film may be impure. Growth doesn't count as self-limited where a longer dose of the precursor, or of a co-reactant with Al or Zn, was found to raise the deposit steeply, to several layers. All four functionals put every checked deposition from a halide, a carbonyl or RuO4 too far uphill, by about half of its enthalpy's mean size, so a lack of growth, or etching, may be false even where they agree. This model missed our pass mark against published processes (70% of each outcome right, and temperatures within 50 K, better than guessing their median and 75% in order). So did an earlier version, whose cases guided its changes. It ran at its own doses, on flat faces, and is fitted to no case, but wasn't built blind to any. Growth counted, self-limited or not, at any temperature that the paper tried, unless one foreign solid stayed favoured. The figures are rev-vdW-DF2's. Its new cases are too few for a pass. Of 6 processes that grew the metal, it grew it in 3, but all of those are just old cases with one more dose. In 6 that grew an oxide or a nitride, it grew no metal, but nothing else either. For 7 precursors, its temperatures of decomposition were a mean 219 K from the published ones (42% of the absolute temperature; +162 K with its sign), or 120 K (23%; +40 K) if their carbon can become graphite, against 85 K for guessing their median. Many of the published ones are only upper bounds, and one is disputed. On the old cases, which are no test of the changes, it grew the metal in 19 of the 24 that did (RPBE in 4, and rev-vdW-DF2 in 2 if every adsorbate crowds every other), and wrongly in 3 of the 11 that didn't. It was off by 78 K (16%; +58 K) in 18 lowest reported temperatures of growth, against 47 K for guessing, and by 267 K (50%; +255 K) in 8 of decomposition, or 126 K (24%; +37 K) with graphite, against 86 K. Temperatures outside 50 to 650 °C count as those ends, and without graphite 9 of the 15 precursors didn't decompose below 650 °C. Most of the processes that grew the metal burn the ligands of Ru, Rh or Ir, and none confirms the model's growth from a chloride, or of a silicide or an aluminide. The model also missed our pass mark on published processes for Co, Cu, Ni, Pt, W and four nitrides, with no silicide or aluminide among them. They were listed beforehand, but the model was then changed after runs on closely related cycles, and a few weren't calculated. In rev-vdW-DF2 it grew the metal in 13 of 15 that did (7 if every adsorbate crowds every other, and 4 in RPBE), though two of those were only a Cu precursor's own decomposition. The count stayed at 13 until more of nitrogen's steps were added, which made it 14, but that came after these results had been seen, so the gain is no test. It grew the metal in just 2 of 12 more that had been set aside as poorer tests. It grew a conducting nitride in 2 of 10 that did, and only from 450 °C. Of 28 that gave an oxide, another nitride or nothing, it wrongly grew the conductor in 11 (4 with that crowding), and nothing in 14. With O₂ or O₃ as the only co-reactant, all 12 processes of Co, Cu, Ni and W really gave oxides, but it gave the metal in 7. It was off by a mean 122 K (23% of the absolute temperature; +89 K with its sign) in 11 lowest reported temperatures of growth, most of all on the nitrides, against 79 K for guessing their median. In 11 temperatures of decomposition, many only bounds and none on Cu or Ni, it was off by 264 K (51%; +264 K), or 135 K (26%; +84 K) with graphite, against 66 K. Those figures count as 650 °C the 2 that didn't grow below that, and the 7 that didn't decompose (1 with graphite)."], "members": [{"member": "Ir(C2H4)2(acac)", "note": "With shared crowding, 0 K. The precursor's own deposition leaves 0 K of rev-vdW-DF2's window if its carbon can also become graphite with no barrier. At 275 °C rev-vdW-DF2 favours solid C after Ir(C2H4)2(acac), by 0.99 eV an atom; and IrO2 after O2, by 0.44 eV an atom. The model keeps such atoms on top, for another dose to remove, so a real film may be less pure, or that solid. The precursor's carbon has no sink in the model's main runs, so any that stays shuts the face, and limits the growth by assumption. A lack of deposition by the precursor alone, or a window's upper end, is therefore no sign that it's stable. In the other limit, if its carbon can also become graphite with no barrier, which may be too easy, the precursor alone first goes on depositing at 150 °C in rev-vdW-DF2. IrO2 or IrO3 leaves as fast as its vapour pressure in the model allows at 325 to 650 °C in rev-vdW-DF2; 500 to 650 °C in r²SCAN+rVV10; 325 to 650 °C in optB88-vdW. That rate is an upper bound, and the pressure can be several powers of ten off, so any etching, onset or end of growth there is unsure. Up to 400 °C the film is etched as IrO3 in only some functionals (400 °C in rev-vdW-DF2; 50 to 400 °C in RPBE), so that may be their error. At 50 °C that gas's vapour pressure is about 1e-21 Pa in rev-vdW-DF2, 1e-30 Pa in r²SCAN+rVV10, 1e-22 Pa in optB88-vdW and 1e2 Pa in RPBE.", "rev-vdW-DF2": 175.0, "r²SCAN+rVV10": 175.0, "RPBE": 0.0}, {"member": "Ir(C2H4)2Cp", "note": "With shared crowding, 0 K. At 300 °C rev-vdW-DF2 favours solid C after Ir(C2H4)2Cp, by 0.82 eV an atom; and IrO2 after O2, by 0.41 eV an atom. The model keeps such atoms on top, for another dose to remove, so a real film may be less pure, or that solid. The precursor's carbon has no sink in the model's main runs, so any that stays shuts the face, and limits the growth by assumption. A lack of deposition by the precursor alone, or a window's upper end, is therefore no sign that it's stable. In the other limit, if its carbon can also become graphite with no barrier, which may be too easy, the precursor alone first goes on depositing at 400 °C in rev-vdW-DF2. IrO2 or IrO3 leaves as fast as its vapour pressure in the model allows at 325 to 650 °C in rev-vdW-DF2; 500 to 650 °C in r²SCAN+rVV10; 325 to 650 °C in optB88-vdW. That rate is an upper bound, and the pressure can be several powers of ten off, so any etching, onset or end of growth there is unsure. Up to 400 °C the film is etched as IrO3 in only some functionals (400 °C in rev-vdW-DF2; 50 to 400 °C in RPBE), so that may be their error. At 50 °C that gas's vapour pressure is about 1e-21 Pa in rev-vdW-DF2, 1e-30 Pa in r²SCAN+rVV10, 1e-22 Pa in optB88-vdW and 1e2 Pa in RPBE.", "rev-vdW-DF2": 175.0, "optB88-vdW": 175.0, "RPBE": 0.0}, {"member": "Ir(CH2CHCH2)(CO)3", "note": "With shared crowding, 25 K. The precursor's own deposition leaves 50 K of rev-vdW-DF2's window if its carbon can also become graphite with no barrier. At 225 °C rev-vdW-DF2 favours solid C after Ir(CH2CHCH2)(CO)3, by 1.17 eV an atom; and IrO2 after O2, by 0.47 eV an atom. The model keeps such atoms on top, for another dose to remove, so a real film may be less pure, or that solid. The precursor's carbon has no sink in the model's main runs, so any that stays shuts the face, and limits the growth by assumption. A lack of deposition by the precursor alone, or a window's upper end, is therefore no sign that it's stable. In the other limit, if its carbon can also become graphite with no barrier, which may be too easy, the precursor alone first goes on depositing at 75 °C in rev-vdW-DF2. IrO2 or IrO3 leaves as fast as its vapour pressure in the model allows at 325 to 650 °C in rev-vdW-DF2; 500 to 650 °C in r²SCAN+rVV10; 325 to 650 °C in optB88-vdW. That rate is an upper bound, and the pressure can be several powers of ten off, so any etching, onset or end of growth there is unsure. Only thresholds tell the two apart, so it may still rise in step with the dose. Up to 400 °C the film is etched as IrO3 in only some functionals (50 to 400 °C in RPBE), so that may be their error. At 50 °C that gas's vapour pressure is about 1e-21 Pa in rev-vdW-DF2, 1e-30 Pa in r²SCAN+rVV10, 1e-22 Pa in optB88-vdW and 1e2 Pa in RPBE.", "RPBE": 0.0}, {"member": "Ir(CH2CHCH2)3", "note": "With shared crowding, 25 K. The precursor's own deposition leaves 25 K of rev-vdW-DF2's window if its carbon can also become graphite with no barrier. At 275 °C rev-vdW-DF2 favours solid C after Ir(CH2CHCH2)3, by 1.06 eV an atom; and IrO2 after O2, by 0.44 eV an atom. The model keeps such atoms on top, for another dose to remove, so a real film may be less pure, or that solid. As the precursor lands, a ligand already lets go of much of its hold on the metal, so its binding includes that, and its first barriers aren't those of the whole molecule. Whether a search finds such a form is partly chance, and can make similar precursors' binding differ by over 2 eV. The precursor's carbon has no sink in the model's main runs, so any that stays shuts the face, and limits the growth by assumption. A lack of deposition by the precursor alone, or a window's upper end, is therefore no sign that it's stable. IrO2 or IrO3 leaves as fast as its vapour pressure in the model allows at 325 to 650 °C in rev-vdW-DF2; 500 to 650 °C in r²SCAN+rVV10; 325 to 650 °C in optB88-vdW. That rate is an upper bound, and the pressure can be several powers of ten off, so any etching, onset or end of growth there is unsure. Up to 400 °C the film is etched as IrO3 in only some functionals (400 °C in rev-vdW-DF2; 50 to 400 °C in RPBE), so that may be their error. At 50 °C that gas's vapour pressure is about 1e-21 Pa in rev-vdW-DF2, 1e-30 Pa in r²SCAN+rVV10, 1e-22 Pa in optB88-vdW and 1e2 Pa in RPBE.", "RPBE": 0.0}, {"member": "Ir(CH2CHCHCH2)Cp", "note": "With shared crowding, 0 K. At 350 °C rev-vdW-DF2 favours solid C after Ir(CH2CHCHCH2)Cp, by 1.20 eV an atom; and IrO2 after O2, by 0.38 eV an atom. The model keeps such atoms on top, for another dose to remove, so a real film may be less pure, or that solid. The precursor's carbon has no sink in the model's main runs, so any that stays shuts the face, and limits the growth by assumption. A lack of deposition by the precursor alone, or a window's upper end, is therefore no sign that it's stable. In the other limit, if its carbon can also become graphite with no barrier, which may be too easy, the precursor alone first goes on depositing at 475 °C in rev-vdW-DF2. IrO2 or IrO3 leaves as fast as its vapour pressure in the model allows at 325 to 650 °C in rev-vdW-DF2; 500 to 650 °C in r²SCAN+rVV10; 325 to 650 °C in optB88-vdW. That rate is an upper bound, and the pressure can be several powers of ten off, so any etching, onset or end of growth there is unsure. Up to 400 °C the film is etched as IrO3 in only some functionals (400 °C in rev-vdW-DF2; 50 to 400 °C in RPBE), so that may be their error. At 50 °C that gas's vapour pressure is about 1e-21 Pa in rev-vdW-DF2, 1e-30 Pa in r²SCAN+rVV10, 1e-22 Pa in optB88-vdW and 1e2 Pa in RPBE.", "RPBE": 0.0}, {"member": "Ir(EtCp)(CO)2", "note": "At 600 °C in r²SCAN+rVV10 the deposit rises in step with the precursor's dose, though the precursor alone deposits almost nothing. That run has only the shared steps, and may crowd the precursor's own O, N or Si differently, so either result may be false. As the precursor lands, a ligand already lets go of much of its hold on the metal, so its binding includes that, and its first barriers aren't those of the whole molecule. Whether a search finds such a form is partly chance, and can make similar precursors' binding differ by over 2 eV. The precursor's carbon has no sink in the model's main runs, so any that stays shuts the face, and limits the growth by assumption. A lack of deposition by the precursor alone, or a window's upper end, is therefore no sign that it's stable. In the other limit, if its carbon can also become graphite with no barrier, which may be too easy, the precursor alone first goes on depositing at 225 °C in rev-vdW-DF2. IrO2 or IrO3 leaves as fast as its vapour pressure in the model allows at 325 to 650 °C in rev-vdW-DF2; 500 to 650 °C in r²SCAN+rVV10; 350 to 650 °C in optB88-vdW. That rate is an upper bound, and the pressure can be several powers of ten off, so any etching, onset or end of growth there is unsure. Up to 400 °C the film is etched as IrO3 in only some functionals (50 to 400 °C in RPBE), so that may be their error. At 50 °C that gas's vapour pressure is about 1e-21 Pa in rev-vdW-DF2, 1e-30 Pa in r²SCAN+rVV10, 1e-22 Pa in optB88-vdW and 1e2 Pa in RPBE.", "rev-vdW-DF2": 0.0, "optB88-vdW": 0.0, "RPBE": 0.0}, {"member": "Ir(EtCp)(chd)", "note": "With shared crowding, 0 K. The precursor's own deposition leaves 75 K of rev-vdW-DF2's window if its carbon can also become graphite with no barrier. At 325 °C rev-vdW-DF2 favours solid C after Ir(EtCp)(chd), by 0.67 eV an atom; and IrO2 after O2, by 0.40 eV an atom. The model keeps such atoms on top, for another dose to remove, so a real film may be less pure, or that solid. The precursor's carbon has no sink in the model's main runs, so any that stays shuts the face, and limits the growth by assumption. A lack of deposition by the precursor alone, or a window's upper end, is therefore no sign that it's stable. In the other limit, if its carbon can also become graphite with no barrier, which may be too easy, the precursor alone first goes on depositing at 350 °C in rev-vdW-DF2. IrO2 or IrO3 leaves as fast as its vapour pressure in the model allows at 325 to 650 °C in rev-vdW-DF2; 500 to 650 °C in r²SCAN+rVV10; 325 to 650 °C in optB88-vdW. That rate is an upper bound, and the pressure can be several powers of ten off, so any etching, onset or end of growth there is unsure. Up to 400 °C the film is etched as IrO3 in only some functionals (375 to 400 °C in rev-vdW-DF2; 50 to 400 °C in RPBE), so that may be their error. At 50 °C that gas's vapour pressure is about 1e-21 Pa in rev-vdW-DF2, 1e-30 Pa in r²SCAN+rVV10, 1e-22 Pa in optB88-vdW and 1e2 Pa in RPBE.", "RPBE": 0.0}, {"member": "Ir(EtCp)(cod)", "note": "With shared crowding, 0 K. The precursor's own deposition leaves 50 K of rev-vdW-DF2's window if its carbon can also become graphite with no barrier. At 325 °C rev-vdW-DF2 favours solid C after Ir(EtCp)(cod), by 0.72 eV an atom; and IrO2 after O2, by 0.40 eV an atom. The model keeps such atoms on top, for another dose to remove, so a real film may be less pure, or that solid. The precursor's carbon has no sink in the model's main runs, so any that stays shuts the face, and limits the growth by assumption. A lack of deposition by the precursor alone, or a window's upper end, is therefore no sign that it's stable. In the other limit, if its carbon can also become graphite with no barrier, which may be too easy, the precursor alone first goes on depositing at 350 °C in rev-vdW-DF2. IrO2 or IrO3 leaves as fast as its vapour pressure in the model allows at 325 to 650 °C in rev-vdW-DF2; 500 to 650 °C in r²SCAN+rVV10; 350 to 650 °C in optB88-vdW. That rate is an upper bound, and the pressure can be several powers of ten off, so any etching, onset or end of growth there is unsure. Up to 400 °C the film is etched as IrO3 in only some functionals (375 to 400 °C in rev-vdW-DF2; 400 °C in optB88-vdW; 50 to 400 °C in RPBE), so that may be their error. At 50 °C that gas's vapour pressure is about 1e-21 Pa in rev-vdW-DF2, 1e-30 Pa in r²SCAN+rVV10, 1e-22 Pa in optB88-vdW and 1e2 Pa in RPBE.", "RPBE": 0.0}, {"member": "Ir(Me-amd)(CO)2", "note": "With shared crowding, 0 K. The precursor's own deposition leaves 0 K of rev-vdW-DF2's window if its carbon can also become graphite with no barrier. At 275 °C rev-vdW-DF2 favours solid C after Ir(Me-amd)(CO)2, by 0.90 eV an atom; and IrO2 after O2, by 0.44 eV an atom. The model keeps such atoms on top, for another dose to remove, so a real film may be less pure, or that solid. The precursor's carbon has no sink in the model's main runs, so any that stays shuts the face, and limits the growth by assumption. A lack of deposition by the precursor alone, or a window's upper end, is therefore no sign that it's stable. In the other limit, if its carbon can also become graphite with no barrier, which may be too easy, the precursor alone first goes on depositing at 175 °C in rev-vdW-DF2. IrO2 or IrO3 leaves as fast as its vapour pressure in the model allows at 325 to 650 °C in rev-vdW-DF2; 500 to 650 °C in r²SCAN+rVV10; 325 to 650 °C in optB88-vdW. That rate is an upper bound, and the pressure can be several powers of ten off, so any etching, onset or end of growth there is unsure. Up to 400 °C the film is etched as IrO3 in only some functionals (50 to 400 °C in RPBE), so that may be their error. At 50 °C that gas's vapour pressure is about 1e-21 Pa in rev-vdW-DF2, 1e-30 Pa in r²SCAN+rVV10, 1e-22 Pa in optB88-vdW and 1e2 Pa in RPBE.", "optB88-vdW": 0.0, "RPBE": 0.0}, {"member": "Ir(MeCp)(chd)", "note": "With shared crowding, 0 K. At 300 °C rev-vdW-DF2 favours solid C after Ir(MeCp)(chd), by 0.67 eV an atom; and IrO2 after O2, by 0.42 eV an atom. The model keeps such atoms on top, for another dose to remove, so a real film may be less pure, or that solid. The precursor's carbon has no sink in the model's main runs, so any that stays shuts the face, and limits the growth by assumption. A lack of deposition by the precursor alone, or a window's upper end, is therefore no sign that it's stable. In the other limit, if its carbon can also become graphite with no barrier, which may be too easy, the precursor alone first goes on depositing at 425 °C in rev-vdW-DF2. IrO2 or IrO3 leaves as fast as its vapour pressure in the model allows at 325 to 650 °C in rev-vdW-DF2; 500 to 650 °C in r²SCAN+rVV10; 325 to 650 °C in optB88-vdW. That rate is an upper bound, and the pressure can be several powers of ten off, so any etching, onset or end of growth there is unsure. Up to 400 °C the film is etched as IrO3 in only some functionals (400 °C in rev-vdW-DF2; 50 to 400 °C in RPBE), so that may be their error. At 50 °C that gas's vapour pressure is about 1e-21 Pa in rev-vdW-DF2, 1e-30 Pa in r²SCAN+rVV10, 1e-22 Pa in optB88-vdW and 1e2 Pa in RPBE.", "rev-vdW-DF2": 150.0, "r²SCAN+rVV10": 175.0, "RPBE": 0.0}, {"member": "Ir(MeCp)(cod)", "note": "With shared crowding, 0 K. At 325 °C rev-vdW-DF2 favours solid C after Ir(MeCp)(cod), by 0.91 eV an atom; and IrO2 after O2, by 0.40 eV an atom. The model keeps such atoms on top, for another dose to remove, so a real film may be less pure, or that solid. The precursor's carbon has no sink in the model's main runs, so any that stays shuts the face, and limits the growth by assumption. A lack of deposition by the precursor alone, or a window's upper end, is therefore no sign that it's stable. In the other limit, if its carbon can also become graphite with no barrier, which may be too easy, the precursor alone first goes on depositing at 400 °C in rev-vdW-DF2. IrO2 or IrO3 leaves as fast as its vapour pressure in the model allows at 325 to 650 °C in rev-vdW-DF2; 500 to 650 °C in r²SCAN+rVV10; 325 to 650 °C in optB88-vdW. That rate is an upper bound, and the pressure can be several powers of ten off, so any etching, onset or end of growth there is unsure. Up to 400 °C the film is etched as IrO3 in only some functionals (375 to 400 °C in rev-vdW-DF2; 400 °C in optB88-vdW; 50 to 400 °C in RPBE), so that may be their error. At 50 °C that gas's vapour pressure is about 1e-21 Pa in rev-vdW-DF2, 1e-30 Pa in r²SCAN+rVV10, 1e-22 Pa in optB88-vdW and 1e2 Pa in RPBE.", "RPBE": 0.0}, {"member": "Ir(acac)(CO)2", "note": "With shared crowding, 0 K. The precursor's own deposition leaves 0 K of rev-vdW-DF2's window if its carbon can also become graphite with no barrier. At 250 °C rev-vdW-DF2 favours solid C after Ir(acac)(CO)2, by 1.01 eV an atom; and IrO2 after O2, by 0.46 eV an atom. The model keeps such atoms on top, for another dose to remove, so a real film may be less pure, or that solid. The precursor's carbon has no sink in the model's main runs, so any that stays shuts the face, and limits the growth by assumption. A lack of deposition by the precursor alone, or a window's upper end, is therefore no sign that it's stable. In the other limit, if its carbon can also become graphite with no barrier, which may be too easy, the precursor alone first goes on depositing at 175 °C in rev-vdW-DF2. IrO2 or IrO3 leaves as fast as its vapour pressure in the model allows at 325 to 650 °C in rev-vdW-DF2; 500 to 650 °C in r²SCAN+rVV10; 325 to 650 °C in optB88-vdW. That rate is an upper bound, and the pressure can be several powers of ten off, so any etching, onset or end of growth there is unsure. Such swings need the model's uniform layer, and may not be real. Up to 400 °C the film is etched as IrO3 in only some functionals (50 to 400 °C in RPBE), so that may be their error. At 50 °C that gas's vapour pressure is about 1e-21 Pa in rev-vdW-DF2, 1e-30 Pa in r²SCAN+rVV10, 1e-22 Pa in optB88-vdW and 1e2 Pa in RPBE.", "RPBE": 0.0}, {"member": "Ir(acac)3", "note": "With shared crowding, 0 K. The precursor's own deposition leaves 50 K of rev-vdW-DF2's window if its carbon can also become graphite with no barrier. At 275 °C rev-vdW-DF2 favours solid C after Ir(acac)3, by 0.81 eV an atom; and IrO2 after O2, by 0.44 eV an atom. The model keeps such atoms on top, for another dose to remove, so a real film may be less pure, or that solid. The precursor's carbon has no sink in the model's main runs, so any that stays shuts the face, and limits the growth by assumption. A lack of deposition by the precursor alone, or a window's upper end, is therefore no sign that it's stable. In the other limit, if its carbon can also become graphite with no barrier, which may be too easy, the precursor alone first goes on depositing at 225 °C in rev-vdW-DF2. IrO2 or IrO3 leaves as fast as its vapour pressure in the model allows at 325 to 650 °C in rev-vdW-DF2; 500 to 650 °C in r²SCAN+rVV10; 325 to 650 °C in optB88-vdW. That rate is an upper bound, and the pressure can be several powers of ten off, so any etching, onset or end of growth there is unsure. Up to 400 °C the film is etched as IrO3 in only some functionals (375 to 400 °C in rev-vdW-DF2; 400 °C in optB88-vdW; 50 to 400 °C in RPBE), so that may be their error. At 50 °C that gas's vapour pressure is about 1e-21 Pa in rev-vdW-DF2, 1e-30 Pa in r²SCAN+rVV10, 1e-22 Pa in optB88-vdW and 1e2 Pa in RPBE.", "rev-vdW-DF2": 150.0, "r²SCAN+rVV10": 175.0, "RPBE": 0.0}, {"member": "Ir(cod)Cp", "note": "The precursor's carbon has no sink in the model's main runs, so any that stays shuts the face, and limits the growth by assumption. A lack of deposition by the precursor alone, or a window's upper end, is therefore no sign that it's stable. In the other limit, if its carbon can also become graphite with no barrier, which may be too easy, the precursor alone first goes on depositing at 450 °C in rev-vdW-DF2. IrO2 or IrO3 leaves as fast as its vapour pressure in the model allows at 325 to 650 °C in rev-vdW-DF2; 500 to 650 °C in r²SCAN+rVV10; 350 to 650 °C in optB88-vdW. That rate is an upper bound, and the pressure can be several powers of ten off, so any etching, onset or end of growth there is unsure. At 400 °C in optB88-vdW the cycles don't settle, but swing, and their mean is given. Such swings need the model's uniform layer, and may not be real. Up to 400 °C the film is etched as IrO3 in only some functionals (350 to 400 °C in rev-vdW-DF2; 375 to 400 °C in optB88-vdW; 50 to 400 °C in RPBE), so that may be their error. At 50 °C that gas's vapour pressure is about 1e-21 Pa in rev-vdW-DF2, 1e-30 Pa in r²SCAN+rVV10, 1e-22 Pa in optB88-vdW and 1e2 Pa in RPBE.", "rev-vdW-DF2": 0.0, "r²SCAN+rVV10": 0.0, "optB88-vdW": 50.0, "RPBE": 0.0}, {"member": "Ir(hfac)(CO)2", "note": "With shared crowding, 0 K. At 325 °C, in most or all of the last cycles, rev-vdW-DF2 favours solid C after Ir(hfac)(CO)2, by 0.51 eV an atom; and IrO2 after O2, by 0.40 eV an atom. The model keeps such atoms on top, for another dose to remove, so a real film may be less pure, or that solid. The precursor's carbon has no sink in the model's main runs, so any that stays shuts the face, and limits the growth by assumption. A lack of deposition by the precursor alone, or a window's upper end, is therefore no sign that it's stable. In the other limit, if its carbon can also become graphite with no barrier, which may be too easy, the precursor alone still stops up to 650 °C in rev-vdW-DF2. Other residues, or fragments that don't reach bare C, can still shut the face, so that is no sign of stability either. IrO2 or IrO3 leaves as fast as its vapour pressure in the model allows at 325 to 650 °C in rev-vdW-DF2; 500 to 650 °C in r²SCAN+rVV10; 325 to 650 °C in optB88-vdW. That rate is an upper bound, and the pressure can be several powers of ten off, so any etching, onset or end of growth there is unsure. Up to 400 °C the film is etched as IrO3 in only some functionals (400 °C in rev-vdW-DF2; 50 to 400 °C in RPBE), so that may be their error. At 50 °C that gas's vapour pressure is about 1e-21 Pa in rev-vdW-DF2, 1e-30 Pa in r²SCAN+rVV10, 1e-22 Pa in optB88-vdW and 1e2 Pa in RPBE.", "rev-vdW-DF2": 150.0, "r²SCAN+rVV10": 150.0, "optB88-vdW": 175.0, "RPBE": 0.0}, {"member": "IrCl(CO)3", "note": "At 225 °C rev-vdW-DF2 favours solid IrO2 after O2, by 0.40 eV an atom. The model keeps such atoms on top, for another dose to remove, so a real film may be less pure, or that solid. The precursor's carbon has no sink in the model's main runs, so any that stays shuts the face, and limits the growth by assumption. A lack of deposition by the precursor alone, or a window's upper end, is therefore no sign that it's stable. IrCl3 (which is assumed to be as volatile as IrI3) or IrO2 or IrO3 leaves as fast as its vapour pressure in the model allows at 325 to 650 °C in rev-vdW-DF2; 500 to 650 °C in r²SCAN+rVV10; 325 to 650 °C in optB88-vdW. That rate is an upper bound, and the pressure can be several powers of ten off, so any etching, onset or end of growth there is unsure. Up to 400 °C the film is etched as IrO3 in only some functionals (175 to 400 °C in RPBE), so that may be their error. At 175 °C that gas's vapour pressure is about 1e-12 Pa in rev-vdW-DF2, 1e-19 Pa in r²SCAN+rVV10, 1e-13 Pa in optB88-vdW and 1e4 Pa in RPBE.", "rev-vdW-DF2": 50.0, "r²SCAN+rVV10": 0.0, "optB88-vdW": 50.0, "RPBE": 0.0}, {"member": "IrCl3", "note": "IrO2 or IrO3 leaves as fast as its vapour pressure in the model allows at 325 to 650 °C in rev-vdW-DF2; 500 to 650 °C in r²SCAN+rVV10; 325 to 650 °C in optB88-vdW. That rate is an upper bound, and the pressure can be several powers of ten off, so any etching, onset or end of growth there is unsure. In rev-vdW-DF2, if it is as volatile as IrI3, IrCl3's dose is over 10,000 times its vapour pressure at 50 to 600 °C, so it would probably just condense there. The model doesn't let it, so any growth there may be false.", "rev-vdW-DF2": 0.0, "r²SCAN+rVV10": 0.0, "optB88-vdW": 0.0, "RPBE": 0.0}, {"member": "IrCp(CO)2", "note": "With shared crowding, 0 K. At 325 °C rev-vdW-DF2 favours solid C after IrCp(CO)2, by 1.13 eV an atom; and IrO2 after O2, by 0.40 eV an atom. The model keeps such atoms on top, for another dose to remove, so a real film may be less pure, or that solid. As the precursor lands, a ligand already lets go of much of its hold on the metal, so its binding includes that, and its first barriers aren't those of the whole molecule. Whether a search finds such a form is partly chance, and can make similar precursors' binding differ by over 2 eV. The precursor's carbon has no sink in the model's main runs, so any that stays shuts the face, and limits the growth by assumption. A lack of deposition by the precursor alone, or a window's upper end, is therefore no sign that it's stable. In the other limit, if its carbon can also become graphite with no barrier, which may be too easy, the precursor alone first goes on depositing at 450 °C in rev-vdW-DF2. IrO2 or IrO3 leaves as fast as its vapour pressure in the model allows at 325 to 650 °C in rev-vdW-DF2; 500 to 650 °C in r²SCAN+rVV10; 325 to 650 °C in optB88-vdW. That rate is an upper bound, and the pressure can be several powers of ten off, so any etching, onset or end of growth there is unsure. Up to 400 °C the film is etched as IrO3 in only some functionals (400 °C in rev-vdW-DF2; 50 to 400 °C in RPBE), so that may be their error. At 50 °C that gas's vapour pressure is about 1e-21 Pa in rev-vdW-DF2, 1e-30 Pa in r²SCAN+rVV10, 1e-22 Pa in optB88-vdW and 1e2 Pa in RPBE.", "optB88-vdW": 150.0, "RPBE": 0.0}, {"member": "IrH(CO)4", "note": "At 75 °C rev-vdW-DF2 favours solid IrO2 after O2, by 0.43 eV an atom. The model keeps such atoms on top, for another dose to remove, so a real film may be less pure, or that solid. The precursor's carbon has no sink in the model's main runs, so any that stays shuts the face, and limits the growth by assumption. A lack of deposition by the precursor alone, or a window's upper end, is therefore no sign that it's stable. In the other limit, if its carbon can also become graphite with no barrier, which may be too easy, the precursor alone first goes on depositing at 75 °C in rev-vdW-DF2. IrO2 or IrO3 leaves as fast as its vapour pressure in the model allows at 325 to 650 °C in rev-vdW-DF2; 500 to 650 °C in r²SCAN+rVV10; 325 to 650 °C in optB88-vdW. That rate is an upper bound, and the pressure can be several powers of ten off, so any etching, onset or end of growth there is unsure. Up to 400 °C the film is etched as IrO3 in only some functionals (50 to 175 °C in RPBE), so that may be their error. At 50 °C that gas's vapour pressure is about 1e-21 Pa in rev-vdW-DF2, 1e-30 Pa in r²SCAN+rVV10, 1e-22 Pa in optB88-vdW and 1e2 Pa in RPBE.", "rev-vdW-DF2": 50.0, "r²SCAN+rVV10": 50.0, "optB88-vdW": 25.0, "RPBE": 0.0}, {"member": "IrH(PF3)4", "note": "With shared crowding, 0 K. The model keeps such atoms on top, for another dose to remove, so a real film may be less pure, or that solid. IrO2 or IrO3 leaves as fast as its vapour pressure in the model allows at 325 to 650 °C in rev-vdW-DF2; 500 to 650 °C in r²SCAN+rVV10; 325 to 650 °C in optB88-vdW. That rate is an upper bound, and the pressure can be several powers of ten off, so any etching, onset or end of growth there is unsure. Up to 400 °C the film is etched as IrO3 in only some functionals (375 to 400 °C in rev-vdW-DF2; 50 to 400 °C in RPBE), so that may be their error. At 50 °C that gas's vapour pressure is about 1e-21 Pa in rev-vdW-DF2, 1e-30 Pa in r²SCAN+rVV10, 1e-22 Pa in optB88-vdW and 1e2 Pa in RPBE.", "rev-vdW-DF2": 325.0, "r²SCAN+rVV10": 250.0, "optB88-vdW": 350.0, "RPBE": 0.0}]}]}